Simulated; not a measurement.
{"series": "Thermal ALD on Ru(10-11) with O2", "what_changes": "the metal's precursor", "about": "These values are gathered from the members' own records, and the series may have further members that aren't given here. A pair of members is compared in the methods that have both. The methods disagree on it if two put it in opposite orders, each by more than any stated margin, and it's otherwise too close to tell if one is within that margin. Signs are counted likewise. A percentage is null where the mean size is within the margin. Agreement between methods doesn't show that they're right.", "quantities": [{"quantity": "the lowest temperature at which the film grows, limited or not, in K", "methods_and_checks": ["Our own mean-field simulations of thermal ALD on one face of the film, every 25 °C from 50 to 650 °C, with rate constants from plane-wave DFT: rev-vdW-DF2's structures and vibrations, and each functional's single points. Doses are 10 Pa of the precursor for 2 s and 100 Pa of each co-reactant for 10 s. optB88-vdW is close kin to rev-vdW-DF2, and RPBE has no dispersion, which can give a molecule a false barrier to landing. The model has only the film's own surface and buries free carbon only where a quantity says so, so it can miss the decomposition that ends a real window. It assumes that by-products never return, so that an uphill cycle can run, that a dose of Si or B limits itself, and that just one layer of a compound film can react in a cycle, and mixes freely. It also assumes that H and a co-reactant's own species don't crowd the precursor's, though in DFT's layers they do. Many windows rest on that, so a note gives rev-vdW-DF2's value with shared crowding where it differs. Each cycle has its own list of steps, whose choice can change a carbon-bearing precursor's growth hundreds of times, and decide whether there is any. A full layer can jam, since a step's products need their whole size in it, which can give a false lack of growth. Growth can be very sensitive to those sizes: making one residue 7% smaller cut one cycle's a hundredfold, and giving fragments that differ only in H their own sizes, in place of one, moved some onsets by over 200 K, in several functionals alike. Growth counts as the film's where it's near its composition, the precursor doesn't go on depositing with its residues, and no one foreign solid stays favoured, with over one atom a nm² of its foreign elements on the face, through all the doses (in unlimited growth, the precursor's) of the last cycle, or of most of the last ones where they swing. One usually is after some dose, so a real film may be impure. Growth doesn't count as self-limited where a longer dose of the precursor, or of a co-reactant with Al or Zn, was found to raise the deposit steeply, to several layers. All four functionals put every checked deposition from a halide, a carbonyl or RuO4 too far uphill, by about half of its enthalpy's mean size, so a lack of growth, or etching, may be false even where they agree. This model missed our pass mark against published processes (70% of each outcome right, and temperatures within 50 K, better than guessing their median and 75% in order). So did an earlier version, whose cases guided its changes. It ran at its own doses, on flat faces, and is fitted to no case, but wasn't built blind to any. Growth counted, self-limited or not, at any temperature that the paper tried, unless one foreign solid stayed favoured. The figures are rev-vdW-DF2's. Its new cases are too few for a pass. Of 6 processes that grew the metal, it grew it in 3, but all of those are just old cases with one more dose. In 6 that grew an oxide or a nitride, it grew no metal, but nothing else either. For 7 precursors, its temperatures of decomposition were a mean 219 K from the published ones (42% of the absolute temperature; +162 K with its sign), or 120 K (23%; +40 K) if their carbon can become graphite, against 85 K for guessing their median. Many of the published ones are only upper bounds, and one is disputed. On the old cases, which are no test of the changes, it grew the metal in 19 of the 24 that did (RPBE in 4, and rev-vdW-DF2 in 2 if every adsorbate crowds every other), and wrongly in 3 of the 11 that didn't. It was off by 78 K (16%; +58 K) in 18 lowest reported temperatures of growth, against 47 K for guessing, and by 267 K (50%; +255 K) in 8 of decomposition, or 126 K (24%; +37 K) with graphite, against 86 K. Temperatures outside 50 to 650 °C count as those ends, and without graphite 9 of the 15 precursors didn't decompose below 650 °C. Most of the processes that grew the metal burn the ligands of Ru, Rh or Ir, and none confirms the model's growth from a chloride, or of a silicide or an aluminide. The model also missed our pass mark on published processes for Co, Cu, Ni, Pt, W and four nitrides, with no silicide or aluminide among them. They were listed beforehand, but the model was then changed after runs on closely related cycles, and a few weren't calculated. In rev-vdW-DF2 it grew the metal in 13 of 15 that did (7 if every adsorbate crowds every other, and 4 in RPBE), though two of those were only a Cu precursor's own decomposition. The count stayed at 13 until more of nitrogen's steps were added, which made it 14, but that came after these results had been seen, so the gain is no test. It grew the metal in just 2 of 12 more that had been set aside as poorer tests. It grew a conducting nitride in 2 of 10 that did, and only from 450 °C. Of 28 that gave an oxide, another nitride or nothing, it wrongly grew the conductor in 11 (4 with that crowding), and nothing in 14. With O₂ or O₃ as the only co-reactant, all 12 processes of Co, Cu, Ni and W really gave oxides, but it gave the metal in 7. It was off by a mean 122 K (23% of the absolute temperature; +89 K with its sign) in 11 lowest reported temperatures of growth, most of all on the nitrides, against 79 K for guessing their median. In 11 temperatures of decomposition, many only bounds and none on Cu or Ni, it was off by 264 K (51%; +264 K), or 135 K (26%; +84 K) with graphite, against 66 K. Those figures count as 650 °C the 2 that didn't grow below that, and the 7 that didn't decompose (1 with graphite)."], "members": [{"member": "Ru(C2H5)Cp(CO)2", "note": "With shared crowding, none. How much of it would form wasn't calculated. At 300 °C rev-vdW-DF2 favours solid C after Ru(C2H5)Cp(CO)2, by 0.72 eV an atom; and RuO2 after O2, by 0.68 eV an atom. The model keeps such atoms on top, for another dose to remove, so a real film may be less pure, or that solid. The precursor's carbon has no sink in the model's main runs, so any that stays shuts the face, and limits the growth by assumption. A lack of deposition by the precursor alone, or a window's upper end, is therefore no sign that it's stable. In the other limit, if its carbon can also become graphite with no barrier, which may be too easy, the precursor alone first goes on depositing at 325 °C in rev-vdW-DF2. Only bare C atoms and chains become graphite, so any other fragments can jam the face, and delay that by over 100 K. RuO3 leaves as fast as its vapour pressure in the model allows at 625 to 650 °C in r²SCAN+rVV10. That rate is an upper bound, and the pressure can be several powers of ten off, so any etching, onset or end of growth there is unsure. Near or below the simulated amounts of O*, DFT's layers rebuild the face or react, so their saturation is unsure, and a real face may go on reacting.", "r²SCAN+rVV10": 498.0}, {"member": "Ru(C6H6)(chd)", "note": "None up to 923 K in RPBE. With shared crowding, none. The cycles already deposit from 548 K in rev-vdW-DF2 (solid RuO2) and 548 K in optB88-vdW (solid RuO2), and only the favouring of that solid keeps this from counting. How much of it would form wasn't calculated. At 350 °C rev-vdW-DF2 favours solid C after Ru(C6H6)(chd), by 0.48 eV an atom; and RuO2 after O2, by 0.64 eV an atom. The model keeps such atoms on top, for another dose to remove, so a real film may be less pure, or that solid. The precursor's carbon has no sink in the model's main runs, so any that stays shuts the face, and limits the growth by assumption. A lack of deposition by the precursor alone, or a window's upper end, is therefore no sign that it's stable. In the other limit, if its carbon can also become graphite with no barrier, which may be too easy, the precursor alone first goes on depositing at 325 °C in rev-vdW-DF2. Only bare C atoms and chains become graphite, so any other fragments can jam the face, and delay that by over 100 K. RuO3 leaves as fast as its vapour pressure in the model allows at 625 to 650 °C in r²SCAN+rVV10. That rate is an upper bound, and the pressure can be several powers of ten off, so any etching, onset or end of growth there is unsure. Up to 400 °C the film is etched as RuO4 in only some functionals (325 to 400 °C in RPBE), so that may be their error. Near or below the simulated amounts of O*, DFT's layers rebuild the face or react, so their saturation is unsure, and a real face may go on reacting."}, {"member": "Ru(CH2CHCHCH2)(PhEt)", "note": "With shared crowding, none. At 300 °C rev-vdW-DF2 favours solid C after Ru(CH2CHCHCH2)(PhEt), by 0.68 eV an atom; and RuO2 after O2, by 0.68 eV an atom. The model keeps such atoms on top, for another dose to remove, so a real film may be less pure, or that solid. As the precursor lands, a ligand already lets go of much of its hold on the metal, so its binding includes that, and its first barriers aren't those of the whole molecule. Whether a search finds such a form is partly chance, and can make similar precursors' binding differ by over 2 eV. The precursor's carbon has no sink in the model's main runs, so any that stays shuts the face, and limits the growth by assumption. A lack of deposition by the precursor alone, or a window's upper end, is therefore no sign that it's stable. In the other limit, if its carbon can also become graphite with no barrier, which may be too easy, the precursor alone first goes on depositing at 400 °C in rev-vdW-DF2. Only bare C atoms and chains become graphite, so any other fragments can jam the face, and delay that by over 100 K. RuO3 leaves as fast as its vapour pressure in the model allows at 625 to 650 °C in r²SCAN+rVV10. That rate is an upper bound, and the pressure can be several powers of ten off, so any etching, onset or end of growth there is unsure. Near or below the simulated amounts of O*, DFT's layers rebuild the face or react, so their saturation is unsure, and a real face may go on reacting."}, {"member": "Ru(EtCp)(dmpd)", "note": "None up to 923 K in RPBE. With shared crowding, none. At 300 °C rev-vdW-DF2 favours solid C after Ru(EtCp)(dmpd), by 0.43 eV an atom; and RuO2 after O2, by 0.68 eV an atom. The model keeps such atoms on top, for another dose to remove, so a real film may be less pure, or that solid. The precursor's carbon has no sink in the model's main runs, so any that stays shuts the face, and limits the growth by assumption. A lack of deposition by the precursor alone, or a window's upper end, is therefore no sign that it's stable. In the other limit, if its carbon can also become graphite with no barrier, which may be too easy, the precursor alone first goes on depositing at 300 °C in rev-vdW-DF2. Only bare C atoms and chains become graphite, so any other fragments can jam the face, and delay that by over 100 K. RuO3 leaves as fast as its vapour pressure in the model allows at 625 to 650 °C in r²SCAN+rVV10. That rate is an upper bound, and the pressure can be several powers of ten off, so any etching, onset or end of growth there is unsure. Up to 400 °C the film is etched as RuO4 in only some functionals (325 to 400 °C in RPBE), so that may be their error. Near or below the simulated amounts of O*, DFT's layers rebuild the face or react, so their saturation is unsure, and a real face may go on reacting.", "r²SCAN+rVV10": 498.0}, {"member": "Ru(EtCp)2", "note": "None up to 923 K in RPBE. With shared crowding, none. At 300 °C rev-vdW-DF2 favours solid C after Ru(EtCp)2, by 0.45 eV an atom; and RuO2 after O2, by 0.68 eV an atom. The model keeps such atoms on top, for another dose to remove, so a real film may be less pure, or that solid. The precursor's carbon has no sink in the model's main runs, so any that stays shuts the face, and limits the growth by assumption. A lack of deposition by the precursor alone, or a window's upper end, is therefore no sign that it's stable. In the other limit, if its carbon can also become graphite with no barrier, which may be too easy, the precursor alone first goes on depositing at 325 °C in rev-vdW-DF2. Only bare C atoms and chains become graphite, so any other fragments can jam the face, and delay that by over 100 K. RuO3 leaves as fast as its vapour pressure in the model allows at 625 to 650 °C in r²SCAN+rVV10. That rate is an upper bound, and the pressure can be several powers of ten off, so any etching, onset or end of growth there is unsure. Up to 400 °C the film is etched as RuO4 in only some functionals (325 to 400 °C in RPBE), so that may be their error. Near or below the simulated amounts of O*, DFT's layers rebuild the face or react, so their saturation is unsure, and a real face may go on reacting.", "r²SCAN+rVV10": 498.0}, {"member": "Ru(Me-amd)2(CO)2", "note": "None up to 923 K in RPBE. With shared crowding, none. At 325 °C rev-vdW-DF2 favours solid C after Ru(Me-amd)2(CO)2, by 0.78 eV an atom; and RuO2 after O2, by 0.66 eV an atom. The model keeps such atoms on top, for another dose to remove, so a real film may be less pure, or that solid. As the precursor lands, a ligand already lets go of much of its hold on the metal, so its binding includes that, and its first barriers aren't those of the whole molecule. Whether a search finds such a form is partly chance, and can make similar precursors' binding differ by over 2 eV. The precursor's carbon has no sink in the model's main runs, so any that stays shuts the face, and limits the growth by assumption. A lack of deposition by the precursor alone, or a window's upper end, is therefore no sign that it's stable. In the other limit, if its carbon can also become graphite with no barrier, which may be too easy, the precursor alone first goes on depositing at 125 °C in rev-vdW-DF2. Only bare C atoms and chains become graphite, so any other fragments can jam the face, and delay that by over 100 K. RuO3 leaves as fast as its vapour pressure in the model allows at 625 to 650 °C in r²SCAN+rVV10. That rate is an upper bound, and the pressure can be several powers of ten off, so any etching, onset or end of growth there is unsure. Up to 400 °C the film is etched as RuO4 in only some functionals (350 to 400 °C in RPBE), so that may be their error. Near or below the simulated amounts of O*, DFT's layers rebuild the face or react, so their saturation is unsure, and a real face may go on reacting.", "rev-vdW-DF2": 498.0, "r²SCAN+rVV10": 548.0, "optB88-vdW": 498.0}, {"member": "Ru(PhEt)(chd)", "note": "None up to 923 K in RPBE. With shared crowding, none. At 300 °C rev-vdW-DF2 favours solid C after Ru(PhEt)(chd), by 0.63 eV an atom; and RuO2 after O2, by 0.68 eV an atom. The model keeps such atoms on top, for another dose to remove, so a real film may be less pure, or that solid. At 375 °C in optB88-vdW the deposit rises in step with the precursor's dose, though the precursor alone deposits almost nothing. That run has only the shared steps, and may crowd the precursor's own O, N or Si differently, so either result may be false. The precursor's carbon has no sink in the model's main runs, so any that stays shuts the face, and limits the growth by assumption. A lack of deposition by the precursor alone, or a window's upper end, is therefore no sign that it's stable. In the other limit, if its carbon can also become graphite with no barrier, which may be too easy, the precursor alone first goes on depositing at 350 °C in rev-vdW-DF2. Only bare C atoms and chains become graphite, so any other fragments can jam the face, and delay that by over 100 K. RuO3 leaves as fast as its vapour pressure in the model allows at 625 to 650 °C in r²SCAN+rVV10. That rate is an upper bound, and the pressure can be several powers of ten off, so any etching, onset or end of growth there is unsure. Growth counts as self-limited at 425 to 500 °C in optB88-vdW, but may not be saturated, since at up to 100 K less the deposit rises steeply with a longer dose. Up to 400 °C the film is etched as RuO4 in only some functionals (325 to 400 °C in RPBE), so that may be their error. Near or below the simulated amounts of O*, DFT's layers rebuild the face or react, so their saturation is unsure, and a real face may go on reacting.", "r²SCAN+rVV10": 498.0}, {"member": "Ru(acac)2(CO)2", "note": "None up to 923 K in RPBE. With shared crowding, none. At 275 °C rev-vdW-DF2 favours solid C after Ru(acac)2(CO)2, by 0.64 eV an atom; and RuO2 after O2, by 0.70 eV an atom. The model keeps such atoms on top, for another dose to remove, so a real film may be less pure, or that solid. As the precursor lands, a ligand already lets go of much of its hold on the metal, so its binding includes that, and its first barriers aren't those of the whole molecule. Whether a search finds such a form is partly chance, and can make similar precursors' binding differ by over 2 eV. The precursor's carbon has no sink in the model's main runs, so any that stays shuts the face, and limits the growth by assumption. A lack of deposition by the precursor alone, or a window's upper end, is therefore no sign that it's stable. In the other limit, if its carbon can also become graphite with no barrier, which may be too easy, the precursor alone first goes on depositing at 150 °C in rev-vdW-DF2. Only bare C atoms and chains become graphite, so any other fragments can jam the face, and delay that by over 100 K. RuO3 leaves as fast as its vapour pressure in the model allows at 625 to 650 °C in r²SCAN+rVV10. That rate is an upper bound, and the pressure can be several powers of ten off, so any etching, onset or end of growth there is unsure. Up to 400 °C the film is etched as RuO4 in only some functionals (325 to 400 °C in RPBE), so that may be their error. Near or below the simulated amounts of O*, DFT's layers rebuild the face or react, so their saturation is unsure, and a real face may go on reacting.", "rev-vdW-DF2": 423.0, "r²SCAN+rVV10": 423.0, "optB88-vdW": 423.0}, {"member": "Ru(acac)3", "note": "With shared crowding, none. The cycles already deposit from 423 K in optB88-vdW (solid RuO2), and only the favouring of that solid keeps this from counting. How much of it would form wasn't calculated. At 300 °C rev-vdW-DF2 favours solid C after Ru(acac)3, by 0.55 eV an atom; and RuO2 after O2, by 0.68 eV an atom. The model keeps such atoms on top, for another dose to remove, so a real film may be less pure, or that solid. As the precursor lands, a ligand already lets go of much of its hold on the metal, so its binding includes that, and its first barriers aren't those of the whole molecule. Whether a search finds such a form is partly chance, and can make similar precursors' binding differ by over 2 eV. The precursor's carbon has no sink in the model's main runs, so any that stays shuts the face, and limits the growth by assumption. A lack of deposition by the precursor alone, or a window's upper end, is therefore no sign that it's stable. In the other limit, if its carbon can also become graphite with no barrier, which may be too easy, the precursor alone first goes on depositing at 175 °C in rev-vdW-DF2. Only bare C atoms and chains become graphite, so any other fragments can jam the face, and delay that by over 100 K. RuO3 leaves as fast as its vapour pressure in the model allows at 625 to 650 °C in r²SCAN+rVV10. That rate is an upper bound, and the pressure can be several powers of ten off, so any etching, onset or end of growth there is unsure. Up to 400 °C the film is etched as RuO4 in only some functionals (350 to 400 °C in RPBE), so that may be their error. Near or below the simulated amounts of O*, DFT's layers rebuild the face or react, so their saturation is unsure, and a real face may go on reacting.", "rev-vdW-DF2": 448.0, "optB88-vdW": 448.0, "RPBE": 448.0}, {"member": "Ru(chd)(CO)3", "note": "Perhaps lower in rev-vdW-DF2 and optB88-vdW. With shared crowding, none. At 75 °C rev-vdW-DF2 favours solid C after Ru(chd)(CO)3, by 0.18 eV an atom; and RuO2 after O2, by 0.86 eV an atom. The model keeps such atoms on top, for another dose to remove, so a real film may be less pure, or that solid. As the precursor lands, a ligand already lets go of much of its hold on the metal, so its binding includes that, and its first barriers aren't those of the whole molecule. Whether a search finds such a form is partly chance, and can make similar precursors' binding differ by over 2 eV. The precursor's carbon has no sink in the model's main runs, so any that stays shuts the face, and limits the growth by assumption. A lack of deposition by the precursor alone, or a window's upper end, is therefore no sign that it's stable. In the other limit, if its carbon can also become graphite with no barrier, which may be too easy, the precursor alone first goes on depositing at 75 °C in rev-vdW-DF2. Only bare C atoms and chains become graphite, so any other fragments can jam the face, and delay that by over 100 K. RuO3 leaves as fast as its vapour pressure in the model allows at 625 to 650 °C in r²SCAN+rVV10. That rate is an upper bound, and the pressure can be several powers of ten off, so any etching, onset or end of growth there is unsure. Near or below the simulated amounts of O*, DFT's layers rebuild the face or react, so their saturation is unsure, and a real face may go on reacting.", "rev-vdW-DF2": 323.0, "r²SCAN+rVV10": 373.0, "optB88-vdW": 323.0, "RPBE": 348.0}, {"member": "Ru(cymene)(chd)", "note": "None up to 923 K in RPBE. With shared crowding, none. At 325 °C rev-vdW-DF2 favours solid C after Ru(cymene)(chd), by 0.46 eV an atom; and RuO2 after O2, by 0.66 eV an atom. The model keeps such atoms on top, for another dose to remove, so a real film may be less pure, or that solid. The precursor's carbon has no sink in the model's main runs, so any that stays shuts the face, and limits the growth by assumption. A lack of deposition by the precursor alone, or a window's upper end, is therefore no sign that it's stable. In the other limit, if its carbon can also become graphite with no barrier, which may be too easy, the precursor alone first goes on depositing at 300 °C in rev-vdW-DF2. Only bare C atoms and chains become graphite, so any other fragments can jam the face, and delay that by over 100 K. RuO3 leaves as fast as its vapour pressure in the model allows at 625 to 650 °C in r²SCAN+rVV10. That rate is an upper bound, and the pressure can be several powers of ten off, so any etching, onset or end of growth there is unsure. Up to 400 °C the film is etched as RuO4 in only some functionals (325 to 400 °C in RPBE), so that may be their error. Near or below the simulated amounts of O*, DFT's layers rebuild the face or react, so their saturation is unsure, and a real face may go on reacting.", "rev-vdW-DF2": 523.0, "optB88-vdW": 523.0}, {"member": "Ru(dmbd)(CO)3", "note": "With shared crowding, none. At 300 °C rev-vdW-DF2 favours solid C after Ru(dmbd)(CO)3, by 0.75 eV an atom; and RuO2 after O2, by 0.68 eV an atom. The model keeps such atoms on top, for another dose to remove, so a real film may be less pure, or that solid. As the precursor lands, a ligand already lets go of much of its hold on the metal, so its binding includes that, and its first barriers aren't those of the whole molecule. Whether a search finds such a form is partly chance, and can make similar precursors' binding differ by over 2 eV. The precursor's carbon has no sink in the model's main runs, so any that stays shuts the face, and limits the growth by assumption. A lack of deposition by the precursor alone, or a window's upper end, is therefore no sign that it's stable. In the other limit, if its carbon can also become graphite with no barrier, which may be too easy, the precursor alone first goes on depositing at 275 °C in rev-vdW-DF2. Only bare C atoms and chains become graphite, so any other fragments can jam the face, and delay that by over 100 K. RuO3 leaves as fast as its vapour pressure in the model allows at 625 to 650 °C in r²SCAN+rVV10. That rate is an upper bound, and the pressure can be several powers of ten off, so any etching, onset or end of growth there is unsure. Near or below the simulated amounts of O*, DFT's layers rebuild the face or react, so their saturation is unsure, and a real face may go on reacting.", "rev-vdW-DF2": 348.0, "r²SCAN+rVV10": 373.0, "optB88-vdW": 373.0, "RPBE": 448.0}, {"member": "Ru(dmpd)2", "note": "None up to 923 K in RPBE. With shared crowding, none. How much of it would form wasn't calculated. At 300 °C rev-vdW-DF2 favours solid C after Ru(dmpd)2, by 0.62 eV an atom; and RuO2 after O2, by 0.68 eV an atom. The model keeps such atoms on top, for another dose to remove, so a real film may be less pure, or that solid. The precursor's carbon has no sink in the model's main runs, so any that stays shuts the face, and limits the growth by assumption. A lack of deposition by the precursor alone, or a window's upper end, is therefore no sign that it's stable. In the other limit, if its carbon can also become graphite with no barrier, which may be too easy, the precursor alone first goes on depositing at 125 °C in rev-vdW-DF2. Only bare C atoms and chains become graphite, so any other fragments can jam the face, and delay that by over 100 K. RuO3 leaves as fast as its vapour pressure in the model allows at 625 to 650 °C in r²SCAN+rVV10. That rate is an upper bound, and the pressure can be several powers of ten off, so any etching, onset or end of growth there is unsure. Up to 400 °C the film is etched as RuO4 in only some functionals (325 to 400 °C in RPBE), so that may be their error. Near or below the simulated amounts of O*, DFT's layers rebuild the face or react, so their saturation is unsure, and a real face may go on reacting.", "rev-vdW-DF2": 448.0, "r²SCAN+rVV10": 498.0, "optB88-vdW": 448.0}, {"member": "Ru(tmm)(CO)3", "note": "With shared crowding, none. At 250 °C rev-vdW-DF2 favours solid C after Ru(tmm)(CO)3, by 0.78 eV an atom; and RuO2 after O2, by 0.72 eV an atom. The model keeps such atoms on top, for another dose to remove, so a real film may be less pure, or that solid. The precursor's carbon has no sink in the model's main runs, so any that stays shuts the face, and limits the growth by assumption. A lack of deposition by the precursor alone, or a window's upper end, is therefore no sign that it's stable. In the other limit, if its carbon can also become graphite with no barrier, which may be too easy, the precursor alone first goes on depositing at 275 °C in rev-vdW-DF2. Only bare C atoms and chains become graphite, so any other fragments can jam the face, and delay that by over 100 K. RuO3 leaves as fast as its vapour pressure in the model allows at 625 to 650 °C in r²SCAN+rVV10. That rate is an upper bound, and the pressure can be several powers of ten off, so any etching, onset or end of growth there is unsure. Near or below the simulated amounts of O*, DFT's layers rebuild the face or react, so their saturation is unsure, and a real face may go on reacting.", "rev-vdW-DF2": 373.0, "r²SCAN+rVV10": 423.0, "optB88-vdW": 373.0, "RPBE": 398.0}, {"member": "RuCp2", "note": "None up to 923 K in RPBE. With shared crowding, none. How much of it would form wasn't calculated. At 325 °C rev-vdW-DF2 favours solid C after RuCp2, by 0.74 eV an atom; and RuO2 after O2, by 0.66 eV an atom. The model keeps such atoms on top, for another dose to remove, so a real film may be less pure, or that solid. The precursor's carbon has no sink in the model's main runs, so any that stays shuts the face, and limits the growth by assumption. A lack of deposition by the precursor alone, or a window's upper end, is therefore no sign that it's stable. In the other limit, if its carbon can also become graphite with no barrier, which may be too easy, the precursor alone first goes on depositing at 325 °C in rev-vdW-DF2. Only bare C atoms and chains become graphite, so any other fragments can jam the face, and delay that by over 100 K. RuO3 leaves as fast as its vapour pressure in the model allows at 625 to 650 °C in r²SCAN+rVV10. That rate is an upper bound, and the pressure can be several powers of ten off, so any etching, onset or end of growth there is unsure. Up to 400 °C the film is etched as RuO4 in only some functionals (325 to 400 °C in RPBE), so that may be their error. Near or below the simulated amounts of O*, DFT's layers rebuild the face or react, so their saturation is unsure, and a real face may go on reacting.", "r²SCAN+rVV10": 498.0}]}, {"quantity": "the lowest temperature at which the precursor by itself goes on depositing its metal, or a carbide, nitride, oxide or phosphide of it, in K", "methods_and_checks": ["Our own mean-field simulations of thermal ALD on one face of the film, every 25 °C from 50 to 650 °C, with rate constants from plane-wave DFT: rev-vdW-DF2's structures and vibrations, and each functional's single points. Doses are 10 Pa of the precursor for 2 s and 100 Pa of each co-reactant for 10 s. optB88-vdW is close kin to rev-vdW-DF2, and RPBE has no dispersion, which can give a molecule a false barrier to landing. The model has only the film's own surface and buries free carbon only where a quantity says so, so it can miss the decomposition that ends a real window. It assumes that by-products never return, so that an uphill cycle can run, that a dose of Si or B limits itself, and that just one layer of a compound film can react in a cycle, and mixes freely. It also assumes that H and a co-reactant's own species don't crowd the precursor's, though in DFT's layers they do. Many windows rest on that, so a note gives rev-vdW-DF2's value with shared crowding where it differs. Each cycle has its own list of steps, whose choice can change a carbon-bearing precursor's growth hundreds of times, and decide whether there is any. A full layer can jam, since a step's products need their whole size in it, which can give a false lack of growth. Growth can be very sensitive to those sizes: making one residue 7% smaller cut one cycle's a hundredfold, and giving fragments that differ only in H their own sizes, in place of one, moved some onsets by over 200 K, in several functionals alike. Growth counts as the film's where it's near its composition, the precursor doesn't go on depositing with its residues, and no one foreign solid stays favoured, with over one atom a nm² of its foreign elements on the face, through all the doses (in unlimited growth, the precursor's) of the last cycle, or of most of the last ones where they swing. One usually is after some dose, so a real film may be impure. Growth doesn't count as self-limited where a longer dose of the precursor, or of a co-reactant with Al or Zn, was found to raise the deposit steeply, to several layers. All four functionals put every checked deposition from a halide, a carbonyl or RuO4 too far uphill, by about half of its enthalpy's mean size, so a lack of growth, or etching, may be false even where they agree. This model missed our pass mark against published processes (70% of each outcome right, and temperatures within 50 K, better than guessing their median and 75% in order). So did an earlier version, whose cases guided its changes. It ran at its own doses, on flat faces, and is fitted to no case, but wasn't built blind to any. Growth counted, self-limited or not, at any temperature that the paper tried, unless one foreign solid stayed favoured. The figures are rev-vdW-DF2's. Its new cases are too few for a pass. Of 6 processes that grew the metal, it grew it in 3, but all of those are just old cases with one more dose. In 6 that grew an oxide or a nitride, it grew no metal, but nothing else either. For 7 precursors, its temperatures of decomposition were a mean 219 K from the published ones (42% of the absolute temperature; +162 K with its sign), or 120 K (23%; +40 K) if their carbon can become graphite, against 85 K for guessing their median. Many of the published ones are only upper bounds, and one is disputed. On the old cases, which are no test of the changes, it grew the metal in 19 of the 24 that did (RPBE in 4, and rev-vdW-DF2 in 2 if every adsorbate crowds every other), and wrongly in 3 of the 11 that didn't. It was off by 78 K (16%; +58 K) in 18 lowest reported temperatures of growth, against 47 K for guessing, and by 267 K (50%; +255 K) in 8 of decomposition, or 126 K (24%; +37 K) with graphite, against 86 K. Temperatures outside 50 to 650 °C count as those ends, and without graphite 9 of the 15 precursors didn't decompose below 650 °C. Most of the processes that grew the metal burn the ligands of Ru, Rh or Ir, and none confirms the model's growth from a chloride, or of a silicide or an aluminide. The model also missed our pass mark on published processes for Co, Cu, Ni, Pt, W and four nitrides, with no silicide or aluminide among them. They were listed beforehand, but the model was then changed after runs on closely related cycles, and a few weren't calculated. In rev-vdW-DF2 it grew the metal in 13 of 15 that did (7 if every adsorbate crowds every other, and 4 in RPBE), though two of those were only a Cu precursor's own decomposition. The count stayed at 13 until more of nitrogen's steps were added, which made it 14, but that came after these results had been seen, so the gain is no test. It grew the metal in just 2 of 12 more that had been set aside as poorer tests. It grew a conducting nitride in 2 of 10 that did, and only from 450 °C. Of 28 that gave an oxide, another nitride or nothing, it wrongly grew the conductor in 11 (4 with that crowding), and nothing in 14. With O₂ or O₃ as the only co-reactant, all 12 processes of Co, Cu, Ni and W really gave oxides, but it gave the metal in 7. It was off by a mean 122 K (23% of the absolute temperature; +89 K with its sign) in 11 lowest reported temperatures of growth, most of all on the nitrides, against 79 K for guessing their median. In 11 temperatures of decomposition, many only bounds and none on Cu or Ni, it was off by 264 K (51%; +264 K), or 135 K (26%; +84 K) with graphite, against 66 K. Those figures count as 650 °C the 2 that didn't grow below that, and the 7 that didn't decompose (1 with graphite)."], "members": [{"member": "Ru(C2H5)Cp(CO)2", "note": "No temperature can be given in rev-vdW-DF2, r²SCAN+rVV10, optB88-vdW and RPBE. The precursor's carbon has no sink in the model's main runs, so any that stays shuts the face, and limits the growth by assumption. A lack of deposition by the precursor alone, or a window's upper end, is therefore no sign that it's stable. In the other limit, if its carbon can also become graphite with no barrier, which may be too easy, the precursor alone first goes on depositing at 325 °C in rev-vdW-DF2. Only bare C atoms and chains become graphite, so any other fragments can jam the face, and delay that by over 100 K. Near or below the simulated amounts of O*, DFT's layers rebuild the face or react, so their saturation is unsure, and a real face may go on reacting."}, {"member": "Ru(C6H6)(chd)", "note": "No temperature can be given in rev-vdW-DF2, optB88-vdW and RPBE. The precursor's carbon has no sink in the model's main runs, so any that stays shuts the face, and limits the growth by assumption. A lack of deposition by the precursor alone, or a window's upper end, is therefore no sign that it's stable. In the other limit, if its carbon can also become graphite with no barrier, which may be too easy, the precursor alone first goes on depositing at 325 °C in rev-vdW-DF2. Only bare C atoms and chains become graphite, so any other fragments can jam the face, and delay that by over 100 K.", "r²SCAN+rVV10": 348.0}, {"member": "Ru(CH2CHCHCH2)(PhEt)", "note": "No temperature can be given in rev-vdW-DF2, r²SCAN+rVV10, optB88-vdW and RPBE. As the precursor lands, a ligand already lets go of much of its hold on the metal, so its binding includes that, and its first barriers aren't those of the whole molecule. Whether a search finds such a form is partly chance, and can make similar precursors' binding differ by over 2 eV. The precursor's carbon has no sink in the model's main runs, so any that stays shuts the face, and limits the growth by assumption. A lack of deposition by the precursor alone, or a window's upper end, is therefore no sign that it's stable. In the other limit, if its carbon can also become graphite with no barrier, which may be too easy, the precursor alone first goes on depositing at 400 °C in rev-vdW-DF2. Only bare C atoms and chains become graphite, so any other fragments can jam the face, and delay that by over 100 K."}, {"member": "Ru(EtCp)(dmpd)", "note": "No temperature can be given in rev-vdW-DF2, r²SCAN+rVV10, optB88-vdW and RPBE. The precursor's carbon has no sink in the model's main runs, so any that stays shuts the face, and limits the growth by assumption. A lack of deposition by the precursor alone, or a window's upper end, is therefore no sign that it's stable. In the other limit, if its carbon can also become graphite with no barrier, which may be too easy, the precursor alone first goes on depositing at 300 °C in rev-vdW-DF2. Only bare C atoms and chains become graphite, so any other fragments can jam the face, and delay that by over 100 K."}, {"member": "Ru(EtCp)2", "note": "No temperature can be given in rev-vdW-DF2, r²SCAN+rVV10, optB88-vdW and RPBE. The precursor's carbon has no sink in the model's main runs, so any that stays shuts the face, and limits the growth by assumption. A lack of deposition by the precursor alone, or a window's upper end, is therefore no sign that it's stable. In the other limit, if its carbon can also become graphite with no barrier, which may be too easy, the precursor alone first goes on depositing at 325 °C in rev-vdW-DF2. Only bare C atoms and chains become graphite, so any other fragments can jam the face, and delay that by over 100 K."}, {"member": "Ru(Me-amd)2(CO)2", "note": "No temperature can be given in rev-vdW-DF2, r²SCAN+rVV10, optB88-vdW and RPBE. As the precursor lands, a ligand already lets go of much of its hold on the metal, so its binding includes that, and its first barriers aren't those of the whole molecule. Whether a search finds such a form is partly chance, and can make similar precursors' binding differ by over 2 eV. The precursor's carbon has no sink in the model's main runs, so any that stays shuts the face, and limits the growth by assumption. A lack of deposition by the precursor alone, or a window's upper end, is therefore no sign that it's stable. In the other limit, if its carbon can also become graphite with no barrier, which may be too easy, the precursor alone first goes on depositing at 125 °C in rev-vdW-DF2. Only bare C atoms and chains become graphite, so any other fragments can jam the face, and delay that by over 100 K. Near or below the simulated amounts of O*, DFT's layers rebuild the face or react, so their saturation is unsure, and a real face may go on reacting."}, {"member": "Ru(PhEt)(chd)", "note": "No temperature can be given in rev-vdW-DF2, r²SCAN+rVV10, optB88-vdW and RPBE. At 375 °C in optB88-vdW the deposit rises in step with the precursor's dose, though the precursor alone deposits almost nothing. That run has only the shared steps, and may crowd the precursor's own O, N or Si differently, so either result may be false. The precursor's carbon has no sink in the model's main runs, so any that stays shuts the face, and limits the growth by assumption. A lack of deposition by the precursor alone, or a window's upper end, is therefore no sign that it's stable. In the other limit, if its carbon can also become graphite with no barrier, which may be too easy, the precursor alone first goes on depositing at 350 °C in rev-vdW-DF2. Only bare C atoms and chains become graphite, so any other fragments can jam the face, and delay that by over 100 K."}, {"member": "Ru(acac)2(CO)2", "note": "No temperature can be given in rev-vdW-DF2, r²SCAN+rVV10, optB88-vdW and RPBE. As the precursor lands, a ligand already lets go of much of its hold on the metal, so its binding includes that, and its first barriers aren't those of the whole molecule. Whether a search finds such a form is partly chance, and can make similar precursors' binding differ by over 2 eV. The precursor's carbon has no sink in the model's main runs, so any that stays shuts the face, and limits the growth by assumption. A lack of deposition by the precursor alone, or a window's upper end, is therefore no sign that it's stable. In the other limit, if its carbon can also become graphite with no barrier, which may be too easy, the precursor alone first goes on depositing at 150 °C in rev-vdW-DF2. Only bare C atoms and chains become graphite, so any other fragments can jam the face, and delay that by over 100 K. Near or below the simulated amounts of O*, DFT's layers rebuild the face or react, so their saturation is unsure, and a real face may go on reacting."}, {"member": "Ru(acac)3", "note": "No temperature can be given in rev-vdW-DF2, r²SCAN+rVV10, optB88-vdW and RPBE. As the precursor lands, a ligand already lets go of much of its hold on the metal, so its binding includes that, and its first barriers aren't those of the whole molecule. Whether a search finds such a form is partly chance, and can make similar precursors' binding differ by over 2 eV. The precursor's carbon has no sink in the model's main runs, so any that stays shuts the face, and limits the growth by assumption. A lack of deposition by the precursor alone, or a window's upper end, is therefore no sign that it's stable. In the other limit, if its carbon can also become graphite with no barrier, which may be too easy, the precursor alone first goes on depositing at 175 °C in rev-vdW-DF2. Only bare C atoms and chains become graphite, so any other fragments can jam the face, and delay that by over 100 K. Near or below the simulated amounts of O*, DFT's layers rebuild the face or react, so their saturation is unsure, and a real face may go on reacting."}, {"member": "Ru(chd)(CO)3", "note": "Perhaps lower in RPBE. As the precursor lands, a ligand already lets go of much of its hold on the metal, so its binding includes that, and its first barriers aren't those of the whole molecule. Whether a search finds such a form is partly chance, and can make similar precursors' binding differ by over 2 eV. The precursor's carbon has no sink in the model's main runs, so any that stays shuts the face, and limits the growth by assumption. A lack of deposition by the precursor alone, or a window's upper end, is therefore no sign that it's stable. In the other limit, if its carbon can also become graphite with no barrier, which may be too easy, the precursor alone first goes on depositing at 75 °C in rev-vdW-DF2. Only bare C atoms and chains become graphite, so any other fragments can jam the face, and delay that by over 100 K. Near or below the simulated amounts of O*, DFT's layers rebuild the face or react, so their saturation is unsure, and a real face may go on reacting.", "rev-vdW-DF2": 348.0, "r²SCAN+rVV10": 373.0, "optB88-vdW": 348.0, "RPBE": 323.0}, {"member": "Ru(cymene)(chd)", "note": "No temperature can be given in rev-vdW-DF2, r²SCAN+rVV10, optB88-vdW and RPBE. The precursor's carbon has no sink in the model's main runs, so any that stays shuts the face, and limits the growth by assumption. A lack of deposition by the precursor alone, or a window's upper end, is therefore no sign that it's stable. In the other limit, if its carbon can also become graphite with no barrier, which may be too easy, the precursor alone first goes on depositing at 300 °C in rev-vdW-DF2. Only bare C atoms and chains become graphite, so any other fragments can jam the face, and delay that by over 100 K."}, {"member": "Ru(dmbd)(CO)3", "note": "No temperature can be given in rev-vdW-DF2, r²SCAN+rVV10, optB88-vdW and RPBE. As the precursor lands, a ligand already lets go of much of its hold on the metal, so its binding includes that, and its first barriers aren't those of the whole molecule. Whether a search finds such a form is partly chance, and can make similar precursors' binding differ by over 2 eV. The precursor's carbon has no sink in the model's main runs, so any that stays shuts the face, and limits the growth by assumption. A lack of deposition by the precursor alone, or a window's upper end, is therefore no sign that it's stable. In the other limit, if its carbon can also become graphite with no barrier, which may be too easy, the precursor alone first goes on depositing at 275 °C in rev-vdW-DF2. Only bare C atoms and chains become graphite, so any other fragments can jam the face, and delay that by over 100 K. Near or below the simulated amounts of O*, DFT's layers rebuild the face or react, so their saturation is unsure, and a real face may go on reacting."}, {"member": "Ru(dmpd)2", "note": "No temperature can be given in rev-vdW-DF2, r²SCAN+rVV10, optB88-vdW and RPBE. The precursor's carbon has no sink in the model's main runs, so any that stays shuts the face, and limits the growth by assumption. A lack of deposition by the precursor alone, or a window's upper end, is therefore no sign that it's stable. In the other limit, if its carbon can also become graphite with no barrier, which may be too easy, the precursor alone first goes on depositing at 125 °C in rev-vdW-DF2. Only bare C atoms and chains become graphite, so any other fragments can jam the face, and delay that by over 100 K."}, {"member": "Ru(tmm)(CO)3", "note": "No temperature can be given in rev-vdW-DF2, r²SCAN+rVV10, optB88-vdW and RPBE. The precursor's carbon has no sink in the model's main runs, so any that stays shuts the face, and limits the growth by assumption. A lack of deposition by the precursor alone, or a window's upper end, is therefore no sign that it's stable. In the other limit, if its carbon can also become graphite with no barrier, which may be too easy, the precursor alone first goes on depositing at 275 °C in rev-vdW-DF2. Only bare C atoms and chains become graphite, so any other fragments can jam the face, and delay that by over 100 K. Near or below the simulated amounts of O*, DFT's layers rebuild the face or react, so their saturation is unsure, and a real face may go on reacting."}, {"member": "RuCp2", "note": "No temperature can be given in rev-vdW-DF2, r²SCAN+rVV10, optB88-vdW and RPBE. The precursor's carbon has no sink in the model's main runs, so any that stays shuts the face, and limits the growth by assumption. A lack of deposition by the precursor alone, or a window's upper end, is therefore no sign that it's stable. In the other limit, if its carbon can also become graphite with no barrier, which may be too easy, the precursor alone first goes on depositing at 325 °C in rev-vdW-DF2. Only bare C atoms and chains become graphite, so any other fragments can jam the face, and delay that by over 100 K."}]}, {"quantity": "the lowest temperature at which one dose of the precursor by itself leaves a C atom a nm² in broken ligands, in K", "methods_and_checks": ["Our own mean-field simulations of thermal ALD on one face of the film, every 25 °C from 50 to 650 °C, with rate constants from plane-wave DFT: rev-vdW-DF2's structures and vibrations, and each functional's single points. Doses are 10 Pa of the precursor for 2 s and 100 Pa of each co-reactant for 10 s. optB88-vdW is close kin to rev-vdW-DF2, and RPBE has no dispersion, which can give a molecule a false barrier to landing. The model has only the film's own surface and buries free carbon only where a quantity says so, so it can miss the decomposition that ends a real window. It assumes that by-products never return, so that an uphill cycle can run, that a dose of Si or B limits itself, and that just one layer of a compound film can react in a cycle, and mixes freely. It also assumes that H and a co-reactant's own species don't crowd the precursor's, though in DFT's layers they do. Many windows rest on that, so a note gives rev-vdW-DF2's value with shared crowding where it differs. Each cycle has its own list of steps, whose choice can change a carbon-bearing precursor's growth hundreds of times, and decide whether there is any. A full layer can jam, since a step's products need their whole size in it, which can give a false lack of growth. Growth can be very sensitive to those sizes: making one residue 7% smaller cut one cycle's a hundredfold, and giving fragments that differ only in H their own sizes, in place of one, moved some onsets by over 200 K, in several functionals alike. Growth counts as the film's where it's near its composition, the precursor doesn't go on depositing with its residues, and no one foreign solid stays favoured, with over one atom a nm² of its foreign elements on the face, through all the doses (in unlimited growth, the precursor's) of the last cycle, or of most of the last ones where they swing. One usually is after some dose, so a real film may be impure. Growth doesn't count as self-limited where a longer dose of the precursor, or of a co-reactant with Al or Zn, was found to raise the deposit steeply, to several layers. All four functionals put every checked deposition from a halide, a carbonyl or RuO4 too far uphill, by about half of its enthalpy's mean size, so a lack of growth, or etching, may be false even where they agree. This model missed our pass mark against published processes (70% of each outcome right, and temperatures within 50 K, better than guessing their median and 75% in order). So did an earlier version, whose cases guided its changes. It ran at its own doses, on flat faces, and is fitted to no case, but wasn't built blind to any. Growth counted, self-limited or not, at any temperature that the paper tried, unless one foreign solid stayed favoured. The figures are rev-vdW-DF2's. Its new cases are too few for a pass. Of 6 processes that grew the metal, it grew it in 3, but all of those are just old cases with one more dose. In 6 that grew an oxide or a nitride, it grew no metal, but nothing else either. For 7 precursors, its temperatures of decomposition were a mean 219 K from the published ones (42% of the absolute temperature; +162 K with its sign), or 120 K (23%; +40 K) if their carbon can become graphite, against 85 K for guessing their median. Many of the published ones are only upper bounds, and one is disputed. On the old cases, which are no test of the changes, it grew the metal in 19 of the 24 that did (RPBE in 4, and rev-vdW-DF2 in 2 if every adsorbate crowds every other), and wrongly in 3 of the 11 that didn't. It was off by 78 K (16%; +58 K) in 18 lowest reported temperatures of growth, against 47 K for guessing, and by 267 K (50%; +255 K) in 8 of decomposition, or 126 K (24%; +37 K) with graphite, against 86 K. Temperatures outside 50 to 650 °C count as those ends, and without graphite 9 of the 15 precursors didn't decompose below 650 °C. Most of the processes that grew the metal burn the ligands of Ru, Rh or Ir, and none confirms the model's growth from a chloride, or of a silicide or an aluminide. The model also missed our pass mark on published processes for Co, Cu, Ni, Pt, W and four nitrides, with no silicide or aluminide among them. They were listed beforehand, but the model was then changed after runs on closely related cycles, and a few weren't calculated. In rev-vdW-DF2 it grew the metal in 13 of 15 that did (7 if every adsorbate crowds every other, and 4 in RPBE), though two of those were only a Cu precursor's own decomposition. The count stayed at 13 until more of nitrogen's steps were added, which made it 14, but that came after these results had been seen, so the gain is no test. It grew the metal in just 2 of 12 more that had been set aside as poorer tests. It grew a conducting nitride in 2 of 10 that did, and only from 450 °C. Of 28 that gave an oxide, another nitride or nothing, it wrongly grew the conductor in 11 (4 with that crowding), and nothing in 14. With O₂ or O₃ as the only co-reactant, all 12 processes of Co, Cu, Ni and W really gave oxides, but it gave the metal in 7. It was off by a mean 122 K (23% of the absolute temperature; +89 K with its sign) in 11 lowest reported temperatures of growth, most of all on the nitrides, against 79 K for guessing their median. In 11 temperatures of decomposition, many only bounds and none on Cu or Ni, it was off by 264 K (51%; +264 K), or 135 K (26%; +84 K) with graphite, against 66 K. Those figures count as 650 °C the 2 that didn't grow below that, and the 7 that didn't decompose (1 with graphite)."], "members": [{"member": "Ru(C2H5)Cp(CO)2", "note": "Perhaps lower in rev-vdW-DF2, r²SCAN+rVV10, optB88-vdW and RPBE. The precursor's carbon has no sink in the model's main runs, so any that stays shuts the face, and limits the growth by assumption. A lack of deposition by the precursor alone, or a window's upper end, is therefore no sign that it's stable. In the other limit, if its carbon can also become graphite with no barrier, which may be too easy, the precursor alone first goes on depositing at 325 °C in rev-vdW-DF2. Only bare C atoms and chains become graphite, so any other fragments can jam the face, and delay that by over 100 K. Near or below the simulated amounts of O*, DFT's layers rebuild the face or react, so their saturation is unsure, and a real face may go on reacting.", "rev-vdW-DF2": 323.0, "r²SCAN+rVV10": 323.0, "optB88-vdW": 323.0, "RPBE": 323.0}, {"member": "Ru(C6H6)(chd)", "note": "None up to 923 K in RPBE. Perhaps lower in rev-vdW-DF2, r²SCAN+rVV10 and optB88-vdW. The precursor's carbon has no sink in the model's main runs, so any that stays shuts the face, and limits the growth by assumption. A lack of deposition by the precursor alone, or a window's upper end, is therefore no sign that it's stable. In the other limit, if its carbon can also become graphite with no barrier, which may be too easy, the precursor alone first goes on depositing at 325 °C in rev-vdW-DF2. Only bare C atoms and chains become graphite, so any other fragments can jam the face, and delay that by over 100 K.", "rev-vdW-DF2": 323.0, "r²SCAN+rVV10": 323.0, "optB88-vdW": 323.0}, {"member": "Ru(CH2CHCHCH2)(PhEt)", "note": "Perhaps lower in rev-vdW-DF2, r²SCAN+rVV10, optB88-vdW and RPBE. As the precursor lands, a ligand already lets go of much of its hold on the metal, so its binding includes that, and its first barriers aren't those of the whole molecule. Whether a search finds such a form is partly chance, and can make similar precursors' binding differ by over 2 eV. The precursor's carbon has no sink in the model's main runs, so any that stays shuts the face, and limits the growth by assumption. A lack of deposition by the precursor alone, or a window's upper end, is therefore no sign that it's stable. In the other limit, if its carbon can also become graphite with no barrier, which may be too easy, the precursor alone first goes on depositing at 400 °C in rev-vdW-DF2. Only bare C atoms and chains become graphite, so any other fragments can jam the face, and delay that by over 100 K.", "rev-vdW-DF2": 323.0, "r²SCAN+rVV10": 323.0, "optB88-vdW": 323.0, "RPBE": 323.0}, {"member": "Ru(EtCp)(dmpd)", "note": "None up to 923 K in RPBE. Perhaps lower in rev-vdW-DF2, r²SCAN+rVV10 and optB88-vdW. The precursor's carbon has no sink in the model's main runs, so any that stays shuts the face, and limits the growth by assumption. A lack of deposition by the precursor alone, or a window's upper end, is therefore no sign that it's stable. In the other limit, if its carbon can also become graphite with no barrier, which may be too easy, the precursor alone first goes on depositing at 300 °C in rev-vdW-DF2. Only bare C atoms and chains become graphite, so any other fragments can jam the face, and delay that by over 100 K.", "rev-vdW-DF2": 323.0, "r²SCAN+rVV10": 323.0, "optB88-vdW": 323.0}, {"member": "Ru(EtCp)2", "note": "None up to 923 K in RPBE. Perhaps lower in rev-vdW-DF2, r²SCAN+rVV10 and optB88-vdW. The precursor's carbon has no sink in the model's main runs, so any that stays shuts the face, and limits the growth by assumption. A lack of deposition by the precursor alone, or a window's upper end, is therefore no sign that it's stable. In the other limit, if its carbon can also become graphite with no barrier, which may be too easy, the precursor alone first goes on depositing at 325 °C in rev-vdW-DF2. Only bare C atoms and chains become graphite, so any other fragments can jam the face, and delay that by over 100 K.", "rev-vdW-DF2": 323.0, "r²SCAN+rVV10": 323.0, "optB88-vdW": 323.0}, {"member": "Ru(Me-amd)2(CO)2", "note": "Perhaps lower in rev-vdW-DF2, r²SCAN+rVV10, optB88-vdW and RPBE. As the precursor lands, a ligand already lets go of much of its hold on the metal, so its binding includes that, and its first barriers aren't those of the whole molecule. Whether a search finds such a form is partly chance, and can make similar precursors' binding differ by over 2 eV. The precursor's carbon has no sink in the model's main runs, so any that stays shuts the face, and limits the growth by assumption. A lack of deposition by the precursor alone, or a window's upper end, is therefore no sign that it's stable. In the other limit, if its carbon can also become graphite with no barrier, which may be too easy, the precursor alone first goes on depositing at 125 °C in rev-vdW-DF2. Only bare C atoms and chains become graphite, so any other fragments can jam the face, and delay that by over 100 K. Near or below the simulated amounts of O*, DFT's layers rebuild the face or react, so their saturation is unsure, and a real face may go on reacting.", "rev-vdW-DF2": 323.0, "r²SCAN+rVV10": 323.0, "optB88-vdW": 323.0, "RPBE": 323.0}, {"member": "Ru(PhEt)(chd)", "note": "None up to 923 K in RPBE. Perhaps lower in rev-vdW-DF2, r²SCAN+rVV10 and optB88-vdW. At 375 °C in optB88-vdW the deposit rises in step with the precursor's dose, though the precursor alone deposits almost nothing. That run has only the shared steps, and may crowd the precursor's own O, N or Si differently, so either result may be false. The precursor's carbon has no sink in the model's main runs, so any that stays shuts the face, and limits the growth by assumption. A lack of deposition by the precursor alone, or a window's upper end, is therefore no sign that it's stable. In the other limit, if its carbon can also become graphite with no barrier, which may be too easy, the precursor alone first goes on depositing at 350 °C in rev-vdW-DF2. Only bare C atoms and chains become graphite, so any other fragments can jam the face, and delay that by over 100 K.", "rev-vdW-DF2": 323.0, "r²SCAN+rVV10": 323.0, "optB88-vdW": 323.0}, {"member": "Ru(acac)2(CO)2", "note": "Perhaps lower in rev-vdW-DF2, r²SCAN+rVV10, optB88-vdW and RPBE. As the precursor lands, a ligand already lets go of much of its hold on the metal, so its binding includes that, and its first barriers aren't those of the whole molecule. Whether a search finds such a form is partly chance, and can make similar precursors' binding differ by over 2 eV. The precursor's carbon has no sink in the model's main runs, so any that stays shuts the face, and limits the growth by assumption. A lack of deposition by the precursor alone, or a window's upper end, is therefore no sign that it's stable. In the other limit, if its carbon can also become graphite with no barrier, which may be too easy, the precursor alone first goes on depositing at 150 °C in rev-vdW-DF2. Only bare C atoms and chains become graphite, so any other fragments can jam the face, and delay that by over 100 K. Near or below the simulated amounts of O*, DFT's layers rebuild the face or react, so their saturation is unsure, and a real face may go on reacting.", "rev-vdW-DF2": 323.0, "r²SCAN+rVV10": 323.0, "optB88-vdW": 323.0, "RPBE": 323.0}, {"member": "Ru(acac)3", "note": "Perhaps lower in rev-vdW-DF2, r²SCAN+rVV10, optB88-vdW and RPBE. As the precursor lands, a ligand already lets go of much of its hold on the metal, so its binding includes that, and its first barriers aren't those of the whole molecule. Whether a search finds such a form is partly chance, and can make similar precursors' binding differ by over 2 eV. The precursor's carbon has no sink in the model's main runs, so any that stays shuts the face, and limits the growth by assumption. A lack of deposition by the precursor alone, or a window's upper end, is therefore no sign that it's stable. In the other limit, if its carbon can also become graphite with no barrier, which may be too easy, the precursor alone first goes on depositing at 175 °C in rev-vdW-DF2. Only bare C atoms and chains become graphite, so any other fragments can jam the face, and delay that by over 100 K. Near or below the simulated amounts of O*, DFT's layers rebuild the face or react, so their saturation is unsure, and a real face may go on reacting.", "rev-vdW-DF2": 323.0, "r²SCAN+rVV10": 323.0, "optB88-vdW": 323.0, "RPBE": 323.0}, {"member": "Ru(chd)(CO)3", "note": "As the precursor lands, a ligand already lets go of much of its hold on the metal, so its binding includes that, and its first barriers aren't those of the whole molecule. Whether a search finds such a form is partly chance, and can make similar precursors' binding differ by over 2 eV. The precursor's carbon has no sink in the model's main runs, so any that stays shuts the face, and limits the growth by assumption. A lack of deposition by the precursor alone, or a window's upper end, is therefore no sign that it's stable. In the other limit, if its carbon can also become graphite with no barrier, which may be too easy, the precursor alone first goes on depositing at 75 °C in rev-vdW-DF2. Only bare C atoms and chains become graphite, so any other fragments can jam the face, and delay that by over 100 K. Near or below the simulated amounts of O*, DFT's layers rebuild the face or react, so their saturation is unsure, and a real face may go on reacting.", "r²SCAN+rVV10": 623.0, "optB88-vdW": 623.0, "RPBE": 548.0}, {"member": "Ru(cymene)(chd)", "note": "None up to 923 K in RPBE. Perhaps lower in rev-vdW-DF2, r²SCAN+rVV10 and optB88-vdW. The precursor's carbon has no sink in the model's main runs, so any that stays shuts the face, and limits the growth by assumption. A lack of deposition by the precursor alone, or a window's upper end, is therefore no sign that it's stable. In the other limit, if its carbon can also become graphite with no barrier, which may be too easy, the precursor alone first goes on depositing at 300 °C in rev-vdW-DF2. Only bare C atoms and chains become graphite, so any other fragments can jam the face, and delay that by over 100 K.", "rev-vdW-DF2": 323.0, "r²SCAN+rVV10": 323.0, "optB88-vdW": 323.0}, {"member": "Ru(dmbd)(CO)3", "note": "Perhaps lower in rev-vdW-DF2, r²SCAN+rVV10, optB88-vdW and RPBE. As the precursor lands, a ligand already lets go of much of its hold on the metal, so its binding includes that, and its first barriers aren't those of the whole molecule. Whether a search finds such a form is partly chance, and can make similar precursors' binding differ by over 2 eV. The precursor's carbon has no sink in the model's main runs, so any that stays shuts the face, and limits the growth by assumption. A lack of deposition by the precursor alone, or a window's upper end, is therefore no sign that it's stable. In the other limit, if its carbon can also become graphite with no barrier, which may be too easy, the precursor alone first goes on depositing at 275 °C in rev-vdW-DF2. Only bare C atoms and chains become graphite, so any other fragments can jam the face, and delay that by over 100 K. Near or below the simulated amounts of O*, DFT's layers rebuild the face or react, so their saturation is unsure, and a real face may go on reacting.", "rev-vdW-DF2": 323.0, "r²SCAN+rVV10": 323.0, "optB88-vdW": 323.0, "RPBE": 323.0}, {"member": "Ru(dmpd)2", "note": "None up to 923 K in RPBE. Perhaps lower in rev-vdW-DF2, r²SCAN+rVV10 and optB88-vdW. The precursor's carbon has no sink in the model's main runs, so any that stays shuts the face, and limits the growth by assumption. A lack of deposition by the precursor alone, or a window's upper end, is therefore no sign that it's stable. In the other limit, if its carbon can also become graphite with no barrier, which may be too easy, the precursor alone first goes on depositing at 125 °C in rev-vdW-DF2. Only bare C atoms and chains become graphite, so any other fragments can jam the face, and delay that by over 100 K.", "rev-vdW-DF2": 323.0, "r²SCAN+rVV10": 323.0, "optB88-vdW": 323.0}, {"member": "Ru(tmm)(CO)3", "note": "Perhaps lower in rev-vdW-DF2, r²SCAN+rVV10, optB88-vdW and RPBE. The precursor's carbon has no sink in the model's main runs, so any that stays shuts the face, and limits the growth by assumption. A lack of deposition by the precursor alone, or a window's upper end, is therefore no sign that it's stable. In the other limit, if its carbon can also become graphite with no barrier, which may be too easy, the precursor alone first goes on depositing at 275 °C in rev-vdW-DF2. Only bare C atoms and chains become graphite, so any other fragments can jam the face, and delay that by over 100 K. Near or below the simulated amounts of O*, DFT's layers rebuild the face or react, so their saturation is unsure, and a real face may go on reacting.", "rev-vdW-DF2": 323.0, "r²SCAN+rVV10": 323.0, "optB88-vdW": 323.0, "RPBE": 323.0}, {"member": "RuCp2", "note": "None up to 923 K in RPBE. Perhaps lower in rev-vdW-DF2, r²SCAN+rVV10 and optB88-vdW. The precursor's carbon has no sink in the model's main runs, so any that stays shuts the face, and limits the growth by assumption. A lack of deposition by the precursor alone, or a window's upper end, is therefore no sign that it's stable. In the other limit, if its carbon can also become graphite with no barrier, which may be too easy, the precursor alone first goes on depositing at 325 °C in rev-vdW-DF2. Only bare C atoms and chains become graphite, so any other fragments can jam the face, and delay that by over 100 K.", "rev-vdW-DF2": 323.0, "r²SCAN+rVV10": 323.0, "optB88-vdW": 323.0}]}, {"quantity": "the lowest temperature at which the precursor by itself goes on depositing if its carbon can also become graphite with no barrier, in K", "methods_and_checks": ["Our own mean-field simulations of thermal ALD on one face of the film, every 25 °C from 50 to 650 °C, with rate constants from plane-wave DFT: rev-vdW-DF2's structures and vibrations, and each functional's single points. Doses are 10 Pa of the precursor for 2 s and 100 Pa of each co-reactant for 10 s. optB88-vdW is close kin to rev-vdW-DF2, and RPBE has no dispersion, which can give a molecule a false barrier to landing. The model has only the film's own surface and buries free carbon only where a quantity says so, so it can miss the decomposition that ends a real window. It assumes that by-products never return, so that an uphill cycle can run, that a dose of Si or B limits itself, and that just one layer of a compound film can react in a cycle, and mixes freely. It also assumes that H and a co-reactant's own species don't crowd the precursor's, though in DFT's layers they do. Many windows rest on that, so a note gives rev-vdW-DF2's value with shared crowding where it differs. Each cycle has its own list of steps, whose choice can change a carbon-bearing precursor's growth hundreds of times, and decide whether there is any. A full layer can jam, since a step's products need their whole size in it, which can give a false lack of growth. Growth can be very sensitive to those sizes: making one residue 7% smaller cut one cycle's a hundredfold, and giving fragments that differ only in H their own sizes, in place of one, moved some onsets by over 200 K, in several functionals alike. Growth counts as the film's where it's near its composition, the precursor doesn't go on depositing with its residues, and no one foreign solid stays favoured, with over one atom a nm² of its foreign elements on the face, through all the doses (in unlimited growth, the precursor's) of the last cycle, or of most of the last ones where they swing. One usually is after some dose, so a real film may be impure. Growth doesn't count as self-limited where a longer dose of the precursor, or of a co-reactant with Al or Zn, was found to raise the deposit steeply, to several layers. All four functionals put every checked deposition from a halide, a carbonyl or RuO4 too far uphill, by about half of its enthalpy's mean size, so a lack of growth, or etching, may be false even where they agree. This model missed our pass mark against published processes (70% of each outcome right, and temperatures within 50 K, better than guessing their median and 75% in order). So did an earlier version, whose cases guided its changes. It ran at its own doses, on flat faces, and is fitted to no case, but wasn't built blind to any. Growth counted, self-limited or not, at any temperature that the paper tried, unless one foreign solid stayed favoured. The figures are rev-vdW-DF2's. Its new cases are too few for a pass. Of 6 processes that grew the metal, it grew it in 3, but all of those are just old cases with one more dose. In 6 that grew an oxide or a nitride, it grew no metal, but nothing else either. For 7 precursors, its temperatures of decomposition were a mean 219 K from the published ones (42% of the absolute temperature; +162 K with its sign), or 120 K (23%; +40 K) if their carbon can become graphite, against 85 K for guessing their median. Many of the published ones are only upper bounds, and one is disputed. On the old cases, which are no test of the changes, it grew the metal in 19 of the 24 that did (RPBE in 4, and rev-vdW-DF2 in 2 if every adsorbate crowds every other), and wrongly in 3 of the 11 that didn't. It was off by 78 K (16%; +58 K) in 18 lowest reported temperatures of growth, against 47 K for guessing, and by 267 K (50%; +255 K) in 8 of decomposition, or 126 K (24%; +37 K) with graphite, against 86 K. Temperatures outside 50 to 650 °C count as those ends, and without graphite 9 of the 15 precursors didn't decompose below 650 °C. Most of the processes that grew the metal burn the ligands of Ru, Rh or Ir, and none confirms the model's growth from a chloride, or of a silicide or an aluminide. The model also missed our pass mark on published processes for Co, Cu, Ni, Pt, W and four nitrides, with no silicide or aluminide among them. They were listed beforehand, but the model was then changed after runs on closely related cycles, and a few weren't calculated. In rev-vdW-DF2 it grew the metal in 13 of 15 that did (7 if every adsorbate crowds every other, and 4 in RPBE), though two of those were only a Cu precursor's own decomposition. The count stayed at 13 until more of nitrogen's steps were added, which made it 14, but that came after these results had been seen, so the gain is no test. It grew the metal in just 2 of 12 more that had been set aside as poorer tests. It grew a conducting nitride in 2 of 10 that did, and only from 450 °C. Of 28 that gave an oxide, another nitride or nothing, it wrongly grew the conductor in 11 (4 with that crowding), and nothing in 14. With O₂ or O₃ as the only co-reactant, all 12 processes of Co, Cu, Ni and W really gave oxides, but it gave the metal in 7. It was off by a mean 122 K (23% of the absolute temperature; +89 K with its sign) in 11 lowest reported temperatures of growth, most of all on the nitrides, against 79 K for guessing their median. In 11 temperatures of decomposition, many only bounds and none on Cu or Ni, it was off by 264 K (51%; +264 K), or 135 K (26%; +84 K) with graphite, against 66 K. Those figures count as 650 °C the 2 that didn't grow below that, and the 7 that didn't decompose (1 with graphite)."], "members": [{"member": "Ru(C2H5)Cp(CO)2", "note": "No temperature can be given in RPBE. The precursor's carbon has no sink in the model's main runs, so any that stays shuts the face, and limits the growth by assumption. A lack of deposition by the precursor alone, or a window's upper end, is therefore no sign that it's stable. In the other limit, if its carbon can also become graphite with no barrier, which may be too easy, the precursor alone first goes on depositing at 325 °C in rev-vdW-DF2. Only bare C atoms and chains become graphite, so any other fragments can jam the face, and delay that by over 100 K. Near or below the simulated amounts of O*, DFT's layers rebuild the face or react, so their saturation is unsure, and a real face may go on reacting.", "r²SCAN+rVV10": 623.0}, {"member": "Ru(C6H6)(chd)", "note": "No temperature can be given in RPBE. The precursor's carbon has no sink in the model's main runs, so any that stays shuts the face, and limits the growth by assumption. A lack of deposition by the precursor alone, or a window's upper end, is therefore no sign that it's stable. In the other limit, if its carbon can also become graphite with no barrier, which may be too easy, the precursor alone first goes on depositing at 325 °C in rev-vdW-DF2. Only bare C atoms and chains become graphite, so any other fragments can jam the face, and delay that by over 100 K.", "r²SCAN+rVV10": 348.0}, {"member": "Ru(CH2CHCHCH2)(PhEt)", "note": "With shared crowding, 623 K. As the precursor lands, a ligand already lets go of much of its hold on the metal, so its binding includes that, and its first barriers aren't those of the whole molecule. Whether a search finds such a form is partly chance, and can make similar precursors' binding differ by over 2 eV. The precursor's carbon has no sink in the model's main runs, so any that stays shuts the face, and limits the growth by assumption. A lack of deposition by the precursor alone, or a window's upper end, is therefore no sign that it's stable. In the other limit, if its carbon can also become graphite with no barrier, which may be too easy, the precursor alone first goes on depositing at 400 °C in rev-vdW-DF2. Only bare C atoms and chains become graphite, so any other fragments can jam the face, and delay that by over 100 K.", "rev-vdW-DF2": 673.0, "r²SCAN+rVV10": 723.0, "RPBE": 498.0}, {"member": "Ru(EtCp)(dmpd)", "note": "No temperature can be given in RPBE. The precursor's carbon has no sink in the model's main runs, so any that stays shuts the face, and limits the growth by assumption. A lack of deposition by the precursor alone, or a window's upper end, is therefore no sign that it's stable. In the other limit, if its carbon can also become graphite with no barrier, which may be too easy, the precursor alone first goes on depositing at 300 °C in rev-vdW-DF2. Only bare C atoms and chains become graphite, so any other fragments can jam the face, and delay that by over 100 K.", "r²SCAN+rVV10": 623.0}, {"member": "Ru(EtCp)2", "note": "No temperature can be given in RPBE. The precursor's carbon has no sink in the model's main runs, so any that stays shuts the face, and limits the growth by assumption. A lack of deposition by the precursor alone, or a window's upper end, is therefore no sign that it's stable. In the other limit, if its carbon can also become graphite with no barrier, which may be too easy, the precursor alone first goes on depositing at 325 °C in rev-vdW-DF2. Only bare C atoms and chains become graphite, so any other fragments can jam the face, and delay that by over 100 K.", "r²SCAN+rVV10": 623.0}, {"member": "Ru(Me-amd)2(CO)2", "note": "No temperature can be given in RPBE. With shared crowding, 423 K. As the precursor lands, a ligand already lets go of much of its hold on the metal, so its binding includes that, and its first barriers aren't those of the whole molecule. Whether a search finds such a form is partly chance, and can make similar precursors' binding differ by over 2 eV. The precursor's carbon has no sink in the model's main runs, so any that stays shuts the face, and limits the growth by assumption. A lack of deposition by the precursor alone, or a window's upper end, is therefore no sign that it's stable. In the other limit, if its carbon can also become graphite with no barrier, which may be too easy, the precursor alone first goes on depositing at 125 °C in rev-vdW-DF2. Only bare C atoms and chains become graphite, so any other fragments can jam the face, and delay that by over 100 K. Near or below the simulated amounts of O*, DFT's layers rebuild the face or react, so their saturation is unsure, and a real face may go on reacting.", "rev-vdW-DF2": 398.0, "r²SCAN+rVV10": 448.0, "optB88-vdW": 398.0}, {"member": "Ru(PhEt)(chd)", "note": "No temperature can be given in RPBE. At 375 °C in optB88-vdW the deposit rises in step with the precursor's dose, though the precursor alone deposits almost nothing. That run has only the shared steps, and may crowd the precursor's own O, N or Si differently, so either result may be false. The precursor's carbon has no sink in the model's main runs, so any that stays shuts the face, and limits the growth by assumption. A lack of deposition by the precursor alone, or a window's upper end, is therefore no sign that it's stable. In the other limit, if its carbon can also become graphite with no barrier, which may be too easy, the precursor alone first goes on depositing at 350 °C in rev-vdW-DF2. Only bare C atoms and chains become graphite, so any other fragments can jam the face, and delay that by over 100 K.", "rev-vdW-DF2": 623.0, "r²SCAN+rVV10": 673.0}, {"member": "Ru(acac)2(CO)2", "note": "No temperature can be given in RPBE. With shared crowding, 398 K. As the precursor lands, a ligand already lets go of much of its hold on the metal, so its binding includes that, and its first barriers aren't those of the whole molecule. Whether a search finds such a form is partly chance, and can make similar precursors' binding differ by over 2 eV. The precursor's carbon has no sink in the model's main runs, so any that stays shuts the face, and limits the growth by assumption. A lack of deposition by the precursor alone, or a window's upper end, is therefore no sign that it's stable. In the other limit, if its carbon can also become graphite with no barrier, which may be too easy, the precursor alone first goes on depositing at 150 °C in rev-vdW-DF2. Only bare C atoms and chains become graphite, so any other fragments can jam the face, and delay that by over 100 K. Near or below the simulated amounts of O*, DFT's layers rebuild the face or react, so their saturation is unsure, and a real face may go on reacting.", "rev-vdW-DF2": 423.0, "r²SCAN+rVV10": 448.0, "optB88-vdW": 423.0}, {"member": "Ru(acac)3", "note": "No temperature can be given in RPBE. As the precursor lands, a ligand already lets go of much of its hold on the metal, so its binding includes that, and its first barriers aren't those of the whole molecule. Whether a search finds such a form is partly chance, and can make similar precursors' binding differ by over 2 eV. The precursor's carbon has no sink in the model's main runs, so any that stays shuts the face, and limits the growth by assumption. A lack of deposition by the precursor alone, or a window's upper end, is therefore no sign that it's stable. In the other limit, if its carbon can also become graphite with no barrier, which may be too easy, the precursor alone first goes on depositing at 175 °C in rev-vdW-DF2. Only bare C atoms and chains become graphite, so any other fragments can jam the face, and delay that by over 100 K. Near or below the simulated amounts of O*, DFT's layers rebuild the face or react, so their saturation is unsure, and a real face may go on reacting.", "rev-vdW-DF2": 448.0, "optB88-vdW": 448.0}, {"member": "Ru(chd)(CO)3", "note": "Perhaps lower in RPBE. As the precursor lands, a ligand already lets go of much of its hold on the metal, so its binding includes that, and its first barriers aren't those of the whole molecule. Whether a search finds such a form is partly chance, and can make similar precursors' binding differ by over 2 eV. The precursor's carbon has no sink in the model's main runs, so any that stays shuts the face, and limits the growth by assumption. A lack of deposition by the precursor alone, or a window's upper end, is therefore no sign that it's stable. In the other limit, if its carbon can also become graphite with no barrier, which may be too easy, the precursor alone first goes on depositing at 75 °C in rev-vdW-DF2. Only bare C atoms and chains become graphite, so any other fragments can jam the face, and delay that by over 100 K. Near or below the simulated amounts of O*, DFT's layers rebuild the face or react, so their saturation is unsure, and a real face may go on reacting.", "rev-vdW-DF2": 348.0, "r²SCAN+rVV10": 373.0, "optB88-vdW": 348.0, "RPBE": 323.0}, {"member": "Ru(cymene)(chd)", "note": "No temperature can be given in RPBE. The precursor's carbon has no sink in the model's main runs, so any that stays shuts the face, and limits the growth by assumption. A lack of deposition by the precursor alone, or a window's upper end, is therefore no sign that it's stable. In the other limit, if its carbon can also become graphite with no barrier, which may be too easy, the precursor alone first goes on depositing at 300 °C in rev-vdW-DF2. Only bare C atoms and chains become graphite, so any other fragments can jam the face, and delay that by over 100 K.", "r²SCAN+rVV10": 623.0}, {"member": "Ru(dmbd)(CO)3", "note": "As the precursor lands, a ligand already lets go of much of its hold on the metal, so its binding includes that, and its first barriers aren't those of the whole molecule. Whether a search finds such a form is partly chance, and can make similar precursors' binding differ by over 2 eV. The precursor's carbon has no sink in the model's main runs, so any that stays shuts the face, and limits the growth by assumption. A lack of deposition by the precursor alone, or a window's upper end, is therefore no sign that it's stable. In the other limit, if its carbon can also become graphite with no barrier, which may be too easy, the precursor alone first goes on depositing at 275 °C in rev-vdW-DF2. Only bare C atoms and chains become graphite, so any other fragments can jam the face, and delay that by over 100 K. Near or below the simulated amounts of O*, DFT's layers rebuild the face or react, so their saturation is unsure, and a real face may go on reacting.", "rev-vdW-DF2": 548.0, "r²SCAN+rVV10": 548.0}, {"member": "Ru(dmpd)2", "note": "No temperature can be given in RPBE. With shared crowding, 448 K. The precursor's carbon has no sink in the model's main runs, so any that stays shuts the face, and limits the growth by assumption. A lack of deposition by the precursor alone, or a window's upper end, is therefore no sign that it's stable. In the other limit, if its carbon can also become graphite with no barrier, which may be too easy, the precursor alone first goes on depositing at 125 °C in rev-vdW-DF2. Only bare C atoms and chains become graphite, so any other fragments can jam the face, and delay that by over 100 K.", "rev-vdW-DF2": 398.0, "r²SCAN+rVV10": 423.0, "optB88-vdW": 423.0}, {"member": "Ru(tmm)(CO)3", "note": "With shared crowding, 523 K. The precursor's carbon has no sink in the model's main runs, so any that stays shuts the face, and limits the growth by assumption. A lack of deposition by the precursor alone, or a window's upper end, is therefore no sign that it's stable. In the other limit, if its carbon can also become graphite with no barrier, which may be too easy, the precursor alone first goes on depositing at 275 °C in rev-vdW-DF2. Only bare C atoms and chains become graphite, so any other fragments can jam the face, and delay that by over 100 K. Near or below the simulated amounts of O*, DFT's layers rebuild the face or react, so their saturation is unsure, and a real face may go on reacting.", "rev-vdW-DF2": 548.0, "r²SCAN+rVV10": 548.0}, {"member": "RuCp2", "note": "No temperature can be given in RPBE. The precursor's carbon has no sink in the model's main runs, so any that stays shuts the face, and limits the growth by assumption. A lack of deposition by the precursor alone, or a window's upper end, is therefore no sign that it's stable. In the other limit, if its carbon can also become graphite with no barrier, which may be too easy, the precursor alone first goes on depositing at 325 °C in rev-vdW-DF2. Only bare C atoms and chains become graphite, so any other fragments can jam the face, and delay that by over 100 K.", "r²SCAN+rVV10": 623.0}]}, {"quantity": "the width of the film's window of self-limited growth up to 400 °C, in K (25 for each temperature in it)", "methods_and_checks": ["Our own mean-field simulations of thermal ALD on one face of the film, every 25 °C from 50 to 650 °C, with rate constants from plane-wave DFT: rev-vdW-DF2's structures and vibrations, and each functional's single points. Doses are 10 Pa of the precursor for 2 s and 100 Pa of each co-reactant for 10 s. optB88-vdW is close kin to rev-vdW-DF2, and RPBE has no dispersion, which can give a molecule a false barrier to landing. The model has only the film's own surface and buries free carbon only where a quantity says so, so it can miss the decomposition that ends a real window. It assumes that by-products never return, so that an uphill cycle can run, that a dose of Si or B limits itself, and that just one layer of a compound film can react in a cycle, and mixes freely. It also assumes that H and a co-reactant's own species don't crowd the precursor's, though in DFT's layers they do. Many windows rest on that, so a note gives rev-vdW-DF2's value with shared crowding where it differs. Each cycle has its own list of steps, whose choice can change a carbon-bearing precursor's growth hundreds of times, and decide whether there is any. A full layer can jam, since a step's products need their whole size in it, which can give a false lack of growth. Growth can be very sensitive to those sizes: making one residue 7% smaller cut one cycle's a hundredfold, and giving fragments that differ only in H their own sizes, in place of one, moved some onsets by over 200 K, in several functionals alike. Growth counts as the film's where it's near its composition, the precursor doesn't go on depositing with its residues, and no one foreign solid stays favoured, with over one atom a nm² of its foreign elements on the face, through all the doses (in unlimited growth, the precursor's) of the last cycle, or of most of the last ones where they swing. One usually is after some dose, so a real film may be impure. Growth doesn't count as self-limited where a longer dose of the precursor, or of a co-reactant with Al or Zn, was found to raise the deposit steeply, to several layers. All four functionals put every checked deposition from a halide, a carbonyl or RuO4 too far uphill, by about half of its enthalpy's mean size, so a lack of growth, or etching, may be false even where they agree. This model missed our pass mark against published processes (70% of each outcome right, and temperatures within 50 K, better than guessing their median and 75% in order). So did an earlier version, whose cases guided its changes. It ran at its own doses, on flat faces, and is fitted to no case, but wasn't built blind to any. Growth counted, self-limited or not, at any temperature that the paper tried, unless one foreign solid stayed favoured. The figures are rev-vdW-DF2's. Its new cases are too few for a pass. Of 6 processes that grew the metal, it grew it in 3, but all of those are just old cases with one more dose. In 6 that grew an oxide or a nitride, it grew no metal, but nothing else either. For 7 precursors, its temperatures of decomposition were a mean 219 K from the published ones (42% of the absolute temperature; +162 K with its sign), or 120 K (23%; +40 K) if their carbon can become graphite, against 85 K for guessing their median. Many of the published ones are only upper bounds, and one is disputed. On the old cases, which are no test of the changes, it grew the metal in 19 of the 24 that did (RPBE in 4, and rev-vdW-DF2 in 2 if every adsorbate crowds every other), and wrongly in 3 of the 11 that didn't. It was off by 78 K (16%; +58 K) in 18 lowest reported temperatures of growth, against 47 K for guessing, and by 267 K (50%; +255 K) in 8 of decomposition, or 126 K (24%; +37 K) with graphite, against 86 K. Temperatures outside 50 to 650 °C count as those ends, and without graphite 9 of the 15 precursors didn't decompose below 650 °C. Most of the processes that grew the metal burn the ligands of Ru, Rh or Ir, and none confirms the model's growth from a chloride, or of a silicide or an aluminide. The model also missed our pass mark on published processes for Co, Cu, Ni, Pt, W and four nitrides, with no silicide or aluminide among them. They were listed beforehand, but the model was then changed after runs on closely related cycles, and a few weren't calculated. In rev-vdW-DF2 it grew the metal in 13 of 15 that did (7 if every adsorbate crowds every other, and 4 in RPBE), though two of those were only a Cu precursor's own decomposition. The count stayed at 13 until more of nitrogen's steps were added, which made it 14, but that came after these results had been seen, so the gain is no test. It grew the metal in just 2 of 12 more that had been set aside as poorer tests. It grew a conducting nitride in 2 of 10 that did, and only from 450 °C. Of 28 that gave an oxide, another nitride or nothing, it wrongly grew the conductor in 11 (4 with that crowding), and nothing in 14. With O₂ or O₃ as the only co-reactant, all 12 processes of Co, Cu, Ni and W really gave oxides, but it gave the metal in 7. It was off by a mean 122 K (23% of the absolute temperature; +89 K with its sign) in 11 lowest reported temperatures of growth, most of all on the nitrides, against 79 K for guessing their median. In 11 temperatures of decomposition, many only bounds and none on Cu or Ni, it was off by 264 K (51%; +264 K), or 135 K (26%; +84 K) with graphite, against 66 K. Those figures count as 650 °C the 2 that didn't grow below that, and the 7 that didn't decompose (1 with graphite)."], "members": [{"member": "Ru(C2H5)Cp(CO)2", "note": "With shared crowding, 0 K. The precursor's own deposition leaves 125 K of rev-vdW-DF2's window if its carbon can also become graphite with no barrier. At 300 °C rev-vdW-DF2 favours solid C after Ru(C2H5)Cp(CO)2, by 0.72 eV an atom; and RuO2 after O2, by 0.68 eV an atom. The model keeps such atoms on top, for another dose to remove, so a real film may be less pure, or that solid. The precursor's carbon has no sink in the model's main runs, so any that stays shuts the face, and limits the growth by assumption. A lack of deposition by the precursor alone, or a window's upper end, is therefore no sign that it's stable. In the other limit, if its carbon can also become graphite with no barrier, which may be too easy, the precursor alone first goes on depositing at 325 °C in rev-vdW-DF2. Only bare C atoms and chains become graphite, so any other fragments can jam the face, and delay that by over 100 K. RuO3 leaves as fast as its vapour pressure in the model allows at 625 to 650 °C in r²SCAN+rVV10. That rate is an upper bound, and the pressure can be several powers of ten off, so any etching, onset or end of growth there is unsure. Near or below the simulated amounts of O*, DFT's layers rebuild the face or react, so their saturation is unsure, and a real face may go on reacting.", "r²SCAN+rVV10": 200.0}, {"member": "Ru(C6H6)(chd)", "note": "With shared crowding, 0 K. The precursor's own deposition leaves 25 K of rev-vdW-DF2's window if its carbon can also become graphite with no barrier. At 350 °C rev-vdW-DF2 favours solid C after Ru(C6H6)(chd), by 0.48 eV an atom; and RuO2 after O2, by 0.64 eV an atom. The model keeps such atoms on top, for another dose to remove, so a real film may be less pure, or that solid. The precursor's carbon has no sink in the model's main runs, so any that stays shuts the face, and limits the growth by assumption. A lack of deposition by the precursor alone, or a window's upper end, is therefore no sign that it's stable. In the other limit, if its carbon can also become graphite with no barrier, which may be too easy, the precursor alone first goes on depositing at 325 °C in rev-vdW-DF2. Only bare C atoms and chains become graphite, so any other fragments can jam the face, and delay that by over 100 K. RuO3 leaves as fast as its vapour pressure in the model allows at 625 to 650 °C in r²SCAN+rVV10. That rate is an upper bound, and the pressure can be several powers of ten off, so any etching, onset or end of growth there is unsure. Up to 400 °C the film is etched as RuO4 in only some functionals (325 to 400 °C in RPBE), so that may be their error. Near or below the simulated amounts of O*, DFT's layers rebuild the face or react, so their saturation is unsure, and a real face may go on reacting.", "rev-vdW-DF2": 125.0, "r²SCAN+rVV10": 100.0, "optB88-vdW": 100.0, "RPBE": 0.0}, {"member": "Ru(CH2CHCHCH2)(PhEt)", "note": "With shared crowding, 0 K. The precursor's own deposition leaves 200 K of rev-vdW-DF2's window if its carbon can also become graphite with no barrier. At 300 °C rev-vdW-DF2 favours solid C after Ru(CH2CHCHCH2)(PhEt), by 0.68 eV an atom; and RuO2 after O2, by 0.68 eV an atom. The model keeps such atoms on top, for another dose to remove, so a real film may be less pure, or that solid. As the precursor lands, a ligand already lets go of much of its hold on the metal, so its binding includes that, and its first barriers aren't those of the whole molecule. Whether a search finds such a form is partly chance, and can make similar precursors' binding differ by over 2 eV. The precursor's carbon has no sink in the model's main runs, so any that stays shuts the face, and limits the growth by assumption. A lack of deposition by the precursor alone, or a window's upper end, is therefore no sign that it's stable. In the other limit, if its carbon can also become graphite with no barrier, which may be too easy, the precursor alone first goes on depositing at 400 °C in rev-vdW-DF2. Only bare C atoms and chains become graphite, so any other fragments can jam the face, and delay that by over 100 K. RuO3 leaves as fast as its vapour pressure in the model allows at 625 to 650 °C in r²SCAN+rVV10. That rate is an upper bound, and the pressure can be several powers of ten off, so any etching, onset or end of growth there is unsure. Near or below the simulated amounts of O*, DFT's layers rebuild the face or react, so their saturation is unsure, and a real face may go on reacting."}, {"member": "Ru(EtCp)(dmpd)", "note": "With shared crowding, 0 K. The precursor's own deposition leaves 125 K of rev-vdW-DF2's window if its carbon can also become graphite with no barrier. At 300 °C rev-vdW-DF2 favours solid C after Ru(EtCp)(dmpd), by 0.43 eV an atom; and RuO2 after O2, by 0.68 eV an atom. The model keeps such atoms on top, for another dose to remove, so a real film may be less pure, or that solid. The precursor's carbon has no sink in the model's main runs, so any that stays shuts the face, and limits the growth by assumption. A lack of deposition by the precursor alone, or a window's upper end, is therefore no sign that it's stable. In the other limit, if its carbon can also become graphite with no barrier, which may be too easy, the precursor alone first goes on depositing at 300 °C in rev-vdW-DF2. Only bare C atoms and chains become graphite, so any other fragments can jam the face, and delay that by over 100 K. RuO3 leaves as fast as its vapour pressure in the model allows at 625 to 650 °C in r²SCAN+rVV10. That rate is an upper bound, and the pressure can be several powers of ten off, so any etching, onset or end of growth there is unsure. Up to 400 °C the film is etched as RuO4 in only some functionals (325 to 400 °C in RPBE), so that may be their error. Near or below the simulated amounts of O*, DFT's layers rebuild the face or react, so their saturation is unsure, and a real face may go on reacting.", "r²SCAN+rVV10": 200.0, "RPBE": 0.0}, {"member": "Ru(EtCp)2", "note": "With shared crowding, 0 K. The precursor's own deposition leaves 125 K of rev-vdW-DF2's window if its carbon can also become graphite with no barrier. At 300 °C rev-vdW-DF2 favours solid C after Ru(EtCp)2, by 0.45 eV an atom; and RuO2 after O2, by 0.68 eV an atom. The model keeps such atoms on top, for another dose to remove, so a real film may be less pure, or that solid. The precursor's carbon has no sink in the model's main runs, so any that stays shuts the face, and limits the growth by assumption. A lack of deposition by the precursor alone, or a window's upper end, is therefore no sign that it's stable. In the other limit, if its carbon can also become graphite with no barrier, which may be too easy, the precursor alone first goes on depositing at 325 °C in rev-vdW-DF2. Only bare C atoms and chains become graphite, so any other fragments can jam the face, and delay that by over 100 K. RuO3 leaves as fast as its vapour pressure in the model allows at 625 to 650 °C in r²SCAN+rVV10. That rate is an upper bound, and the pressure can be several powers of ten off, so any etching, onset or end of growth there is unsure. Up to 400 °C the film is etched as RuO4 in only some functionals (325 to 400 °C in RPBE), so that may be their error. Near or below the simulated amounts of O*, DFT's layers rebuild the face or react, so their saturation is unsure, and a real face may go on reacting.", "r²SCAN+rVV10": 200.0, "RPBE": 0.0}, {"member": "Ru(Me-amd)2(CO)2", "note": "With shared crowding, 0 K. The precursor's own deposition leaves 0 K of rev-vdW-DF2's window if its carbon can also become graphite with no barrier. At 325 °C rev-vdW-DF2 favours solid C after Ru(Me-amd)2(CO)2, by 0.78 eV an atom; and RuO2 after O2, by 0.66 eV an atom. The model keeps such atoms on top, for another dose to remove, so a real film may be less pure, or that solid. As the precursor lands, a ligand already lets go of much of its hold on the metal, so its binding includes that, and its first barriers aren't those of the whole molecule. Whether a search finds such a form is partly chance, and can make similar precursors' binding differ by over 2 eV. The precursor's carbon has no sink in the model's main runs, so any that stays shuts the face, and limits the growth by assumption. A lack of deposition by the precursor alone, or a window's upper end, is therefore no sign that it's stable. In the other limit, if its carbon can also become graphite with no barrier, which may be too easy, the precursor alone first goes on depositing at 125 °C in rev-vdW-DF2. Only bare C atoms and chains become graphite, so any other fragments can jam the face, and delay that by over 100 K. RuO3 leaves as fast as its vapour pressure in the model allows at 625 to 650 °C in r²SCAN+rVV10. That rate is an upper bound, and the pressure can be several powers of ten off, so any etching, onset or end of growth there is unsure. Up to 400 °C the film is etched as RuO4 in only some functionals (350 to 400 °C in RPBE), so that may be their error. Near or below the simulated amounts of O*, DFT's layers rebuild the face or react, so their saturation is unsure, and a real face may go on reacting.", "rev-vdW-DF2": 200.0, "r²SCAN+rVV10": 150.0, "optB88-vdW": 200.0, "RPBE": 0.0}, {"member": "Ru(PhEt)(chd)", "note": "With shared crowding, 0 K. The precursor's own deposition leaves 175 K of rev-vdW-DF2's window if its carbon can also become graphite with no barrier. At 300 °C rev-vdW-DF2 favours solid C after Ru(PhEt)(chd), by 0.63 eV an atom; and RuO2 after O2, by 0.68 eV an atom. The model keeps such atoms on top, for another dose to remove, so a real film may be less pure, or that solid. At 375 °C in optB88-vdW the deposit rises in step with the precursor's dose, though the precursor alone deposits almost nothing. That run has only the shared steps, and may crowd the precursor's own O, N or Si differently, so either result may be false. The precursor's carbon has no sink in the model's main runs, so any that stays shuts the face, and limits the growth by assumption. A lack of deposition by the precursor alone, or a window's upper end, is therefore no sign that it's stable. In the other limit, if its carbon can also become graphite with no barrier, which may be too easy, the precursor alone first goes on depositing at 350 °C in rev-vdW-DF2. Only bare C atoms and chains become graphite, so any other fragments can jam the face, and delay that by over 100 K. RuO3 leaves as fast as its vapour pressure in the model allows at 625 to 650 °C in r²SCAN+rVV10. That rate is an upper bound, and the pressure can be several powers of ten off, so any etching, onset or end of growth there is unsure. Growth counts as self-limited at 425 to 500 °C in optB88-vdW, but may not be saturated, since at up to 100 K less the deposit rises steeply with a longer dose. Up to 400 °C the film is etched as RuO4 in only some functionals (325 to 400 °C in RPBE), so that may be their error. Near or below the simulated amounts of O*, DFT's layers rebuild the face or react, so their saturation is unsure, and a real face may go on reacting.", "r²SCAN+rVV10": 200.0, "optB88-vdW": 175.0, "RPBE": 0.0}, {"member": "Ru(acac)2(CO)2", "note": "With shared crowding, 0 K. The precursor's own deposition leaves 0 K of rev-vdW-DF2's window if its carbon can also become graphite with no barrier. At 275 °C rev-vdW-DF2 favours solid C after Ru(acac)2(CO)2, by 0.64 eV an atom; and RuO2 after O2, by 0.70 eV an atom. The model keeps such atoms on top, for another dose to remove, so a real film may be less pure, or that solid. As the precursor lands, a ligand already lets go of much of its hold on the metal, so its binding includes that, and its first barriers aren't those of the whole molecule. Whether a search finds such a form is partly chance, and can make similar precursors' binding differ by over 2 eV. The precursor's carbon has no sink in the model's main runs, so any that stays shuts the face, and limits the growth by assumption. A lack of deposition by the precursor alone, or a window's upper end, is therefore no sign that it's stable. In the other limit, if its carbon can also become graphite with no barrier, which may be too easy, the precursor alone first goes on depositing at 150 °C in rev-vdW-DF2. Only bare C atoms and chains become graphite, so any other fragments can jam the face, and delay that by over 100 K. RuO3 leaves as fast as its vapour pressure in the model allows at 625 to 650 °C in r²SCAN+rVV10. That rate is an upper bound, and the pressure can be several powers of ten off, so any etching, onset or end of growth there is unsure. Up to 400 °C the film is etched as RuO4 in only some functionals (325 to 400 °C in RPBE), so that may be their error. Near or below the simulated amounts of O*, DFT's layers rebuild the face or react, so their saturation is unsure, and a real face may go on reacting.", "rev-vdW-DF2": 275.0, "r²SCAN+rVV10": 275.0, "optB88-vdW": 275.0, "RPBE": 0.0}, {"member": "Ru(acac)3", "note": "With shared crowding, 0 K. The precursor's own deposition leaves 0 K of rev-vdW-DF2's window if its carbon can also become graphite with no barrier. At 300 °C rev-vdW-DF2 favours solid C after Ru(acac)3, by 0.55 eV an atom; and RuO2 after O2, by 0.68 eV an atom. The model keeps such atoms on top, for another dose to remove, so a real film may be less pure, or that solid. As the precursor lands, a ligand already lets go of much of its hold on the metal, so its binding includes that, and its first barriers aren't those of the whole molecule. Whether a search finds such a form is partly chance, and can make similar precursors' binding differ by over 2 eV. The precursor's carbon has no sink in the model's main runs, so any that stays shuts the face, and limits the growth by assumption. A lack of deposition by the precursor alone, or a window's upper end, is therefore no sign that it's stable. In the other limit, if its carbon can also become graphite with no barrier, which may be too easy, the precursor alone first goes on depositing at 175 °C in rev-vdW-DF2. Only bare C atoms and chains become graphite, so any other fragments can jam the face, and delay that by over 100 K. RuO3 leaves as fast as its vapour pressure in the model allows at 625 to 650 °C in r²SCAN+rVV10. That rate is an upper bound, and the pressure can be several powers of ten off, so any etching, onset or end of growth there is unsure. Up to 400 °C the film is etched as RuO4 in only some functionals (350 to 400 °C in RPBE), so that may be their error. Near or below the simulated amounts of O*, DFT's layers rebuild the face or react, so their saturation is unsure, and a real face may go on reacting.", "rev-vdW-DF2": 250.0, "optB88-vdW": 250.0, "RPBE": 50.0}, {"member": "Ru(chd)(CO)3", "note": "With shared crowding, 0 K. At 75 °C rev-vdW-DF2 favours solid C after Ru(chd)(CO)3, by 0.18 eV an atom; and RuO2 after O2, by 0.86 eV an atom. The model keeps such atoms on top, for another dose to remove, so a real film may be less pure, or that solid. As the precursor lands, a ligand already lets go of much of its hold on the metal, so its binding includes that, and its first barriers aren't those of the whole molecule. Whether a search finds such a form is partly chance, and can make similar precursors' binding differ by over 2 eV. The precursor's carbon has no sink in the model's main runs, so any that stays shuts the face, and limits the growth by assumption. A lack of deposition by the precursor alone, or a window's upper end, is therefore no sign that it's stable. In the other limit, if its carbon can also become graphite with no barrier, which may be too easy, the precursor alone first goes on depositing at 75 °C in rev-vdW-DF2. Only bare C atoms and chains become graphite, so any other fragments can jam the face, and delay that by over 100 K. RuO3 leaves as fast as its vapour pressure in the model allows at 625 to 650 °C in r²SCAN+rVV10. That rate is an upper bound, and the pressure can be several powers of ten off, so any etching, onset or end of growth there is unsure. Near or below the simulated amounts of O*, DFT's layers rebuild the face or react, so their saturation is unsure, and a real face may go on reacting.", "rev-vdW-DF2": 50.0, "r²SCAN+rVV10": 25.0, "optB88-vdW": 50.0, "RPBE": 0.0}, {"member": "Ru(cymene)(chd)", "note": "With shared crowding, 0 K. The precursor's own deposition leaves 50 K of rev-vdW-DF2's window if its carbon can also become graphite with no barrier. At 325 °C rev-vdW-DF2 favours solid C after Ru(cymene)(chd), by 0.46 eV an atom; and RuO2 after O2, by 0.66 eV an atom. The model keeps such atoms on top, for another dose to remove, so a real film may be less pure, or that solid. The precursor's carbon has no sink in the model's main runs, so any that stays shuts the face, and limits the growth by assumption. A lack of deposition by the precursor alone, or a window's upper end, is therefore no sign that it's stable. In the other limit, if its carbon can also become graphite with no barrier, which may be too easy, the precursor alone first goes on depositing at 300 °C in rev-vdW-DF2. Only bare C atoms and chains become graphite, so any other fragments can jam the face, and delay that by over 100 K. RuO3 leaves as fast as its vapour pressure in the model allows at 625 to 650 °C in r²SCAN+rVV10. That rate is an upper bound, and the pressure can be several powers of ten off, so any etching, onset or end of growth there is unsure. Up to 400 °C the film is etched as RuO4 in only some functionals (325 to 400 °C in RPBE), so that may be their error. Near or below the simulated amounts of O*, DFT's layers rebuild the face or react, so their saturation is unsure, and a real face may go on reacting.", "rev-vdW-DF2": 175.0, "r²SCAN+rVV10": 125.0, "optB88-vdW": 175.0, "RPBE": 0.0}, {"member": "Ru(dmbd)(CO)3", "note": "With shared crowding, 0 K. The precursor's own deposition leaves 100 K of rev-vdW-DF2's window if its carbon can also become graphite with no barrier. At 300 °C rev-vdW-DF2 favours solid C after Ru(dmbd)(CO)3, by 0.75 eV an atom; and RuO2 after O2, by 0.68 eV an atom. The model keeps such atoms on top, for another dose to remove, so a real film may be less pure, or that solid. As the precursor lands, a ligand already lets go of much of its hold on the metal, so its binding includes that, and its first barriers aren't those of the whole molecule. Whether a search finds such a form is partly chance, and can make similar precursors' binding differ by over 2 eV. The precursor's carbon has no sink in the model's main runs, so any that stays shuts the face, and limits the growth by assumption. A lack of deposition by the precursor alone, or a window's upper end, is therefore no sign that it's stable. In the other limit, if its carbon can also become graphite with no barrier, which may be too easy, the precursor alone first goes on depositing at 275 °C in rev-vdW-DF2. Only bare C atoms and chains become graphite, so any other fragments can jam the face, and delay that by over 100 K. RuO3 leaves as fast as its vapour pressure in the model allows at 625 to 650 °C in r²SCAN+rVV10. That rate is an upper bound, and the pressure can be several powers of ten off, so any etching, onset or end of growth there is unsure. Near or below the simulated amounts of O*, DFT's layers rebuild the face or react, so their saturation is unsure, and a real face may go on reacting.", "rev-vdW-DF2": 250.0, "r²SCAN+rVV10": 250.0, "optB88-vdW": 200.0, "RPBE": 250.0}, {"member": "Ru(dmpd)2", "note": "With shared crowding, 0 K. The precursor's own deposition leaves 0 K of rev-vdW-DF2's window if its carbon can also become graphite with no barrier. At 300 °C rev-vdW-DF2 favours solid C after Ru(dmpd)2, by 0.62 eV an atom; and RuO2 after O2, by 0.68 eV an atom. The model keeps such atoms on top, for another dose to remove, so a real film may be less pure, or that solid. The precursor's carbon has no sink in the model's main runs, so any that stays shuts the face, and limits the growth by assumption. A lack of deposition by the precursor alone, or a window's upper end, is therefore no sign that it's stable. In the other limit, if its carbon can also become graphite with no barrier, which may be too easy, the precursor alone first goes on depositing at 125 °C in rev-vdW-DF2. Only bare C atoms and chains become graphite, so any other fragments can jam the face, and delay that by over 100 K. RuO3 leaves as fast as its vapour pressure in the model allows at 625 to 650 °C in r²SCAN+rVV10. That rate is an upper bound, and the pressure can be several powers of ten off, so any etching, onset or end of growth there is unsure. Up to 400 °C the film is etched as RuO4 in only some functionals (325 to 400 °C in RPBE), so that may be their error. Near or below the simulated amounts of O*, DFT's layers rebuild the face or react, so their saturation is unsure, and a real face may go on reacting.", "rev-vdW-DF2": 250.0, "r²SCAN+rVV10": 200.0, "optB88-vdW": 250.0, "RPBE": 0.0}, {"member": "Ru(tmm)(CO)3", "note": "With shared crowding, 0 K. The precursor's own deposition leaves 175 K of rev-vdW-DF2's window if its carbon can also become graphite with no barrier. At 250 °C rev-vdW-DF2 favours solid C after Ru(tmm)(CO)3, by 0.78 eV an atom; and RuO2 after O2, by 0.72 eV an atom. The model keeps such atoms on top, for another dose to remove, so a real film may be less pure, or that solid. The precursor's carbon has no sink in the model's main runs, so any that stays shuts the face, and limits the growth by assumption. A lack of deposition by the precursor alone, or a window's upper end, is therefore no sign that it's stable. In the other limit, if its carbon can also become graphite with no barrier, which may be too easy, the precursor alone first goes on depositing at 275 °C in rev-vdW-DF2. Only bare C atoms and chains become graphite, so any other fragments can jam the face, and delay that by over 100 K. RuO3 leaves as fast as its vapour pressure in the model allows at 625 to 650 °C in r²SCAN+rVV10. That rate is an upper bound, and the pressure can be several powers of ten off, so any etching, onset or end of growth there is unsure. Near or below the simulated amounts of O*, DFT's layers rebuild the face or react, so their saturation is unsure, and a real face may go on reacting.", "rev-vdW-DF2": 325.0, "r²SCAN+rVV10": 275.0, "optB88-vdW": 325.0, "RPBE": 300.0}, {"member": "RuCp2", "note": "With shared crowding, 0 K. The precursor's own deposition leaves 75 K of rev-vdW-DF2's window if its carbon can also become graphite with no barrier. At 325 °C rev-vdW-DF2 favours solid C after RuCp2, by 0.74 eV an atom; and RuO2 after O2, by 0.66 eV an atom. The model keeps such atoms on top, for another dose to remove, so a real film may be less pure, or that solid. The precursor's carbon has no sink in the model's main runs, so any that stays shuts the face, and limits the growth by assumption. A lack of deposition by the precursor alone, or a window's upper end, is therefore no sign that it's stable. In the other limit, if its carbon can also become graphite with no barrier, which may be too easy, the precursor alone first goes on depositing at 325 °C in rev-vdW-DF2. Only bare C atoms and chains become graphite, so any other fragments can jam the face, and delay that by over 100 K. RuO3 leaves as fast as its vapour pressure in the model allows at 625 to 650 °C in r²SCAN+rVV10. That rate is an upper bound, and the pressure can be several powers of ten off, so any etching, onset or end of growth there is unsure. Up to 400 °C the film is etched as RuO4 in only some functionals (325 to 400 °C in RPBE), so that may be their error. Near or below the simulated amounts of O*, DFT's layers rebuild the face or react, so their saturation is unsure, and a real face may go on reacting.", "rev-vdW-DF2": 175.0, "r²SCAN+rVV10": 175.0, "optB88-vdW": 150.0, "RPBE": 0.0}]}]}